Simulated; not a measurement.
{"series": "Thermal ALD on Mo(110) with NH3", "what_changes": "the metal's precursor", "about": "These values are gathered from the members' own records, and the series may have further members that aren't given here. A pair of members is compared in the methods that have both. The methods disagree on it if two put it in opposite orders, each by more than any stated margin, and it's otherwise too close to tell if one is within that margin. Signs are counted likewise. A percentage is null where the mean size is within the margin. Agreement between methods doesn't show that they're right.", "quantities": [{"quantity": "the lowest temperature at which the film grows, limited or not, in K", "methods_and_checks": ["Our own mean-field simulations of thermal ALD on one face of the film, every 25 °C from 50 to 650 °C, with rate constants from plane-wave DFT: rev-vdW-DF2's structures and vibrations, and each functional's single points. Doses are 10 Pa of the precursor for 2 s and 100 Pa of each co-reactant for 10 s. optB88-vdW is close kin to rev-vdW-DF2, and RPBE has no dispersion, which can give a molecule a false barrier to landing. The model has only the film's own surface and buries free carbon only where a quantity says so, so it can miss the decomposition that ends a real window. It assumes that by-products never return, so that an uphill cycle can run, that a dose of Si or B limits itself, and that just one layer of a compound film can react in a cycle, and mixes freely. It also assumes that H and a co-reactant's own species don't crowd the precursor's, though in DFT's layers they do. Many windows rest on that, so a note gives rev-vdW-DF2's value with shared crowding where it differs. Each cycle has its own list of steps, whose choice can change a carbon-bearing precursor's growth hundreds of times, and decide whether there is any. A full layer can jam, since a step's products need their whole size in it, which can give a false lack of growth. Growth can be very sensitive to those sizes: making one residue 7% smaller cut one cycle's a hundredfold, and giving fragments that differ only in H their own sizes, in place of one, moved some onsets by over 200 K, in several functionals alike. Growth counts as the film's where it's near its composition, the precursor doesn't go on depositing with its residues, and no one foreign solid stays favoured, with over one atom a nm² of its foreign elements on the face, through all the doses (in unlimited growth, the precursor's) of the last cycle, or of most of the last ones where they swing. One usually is after some dose, so a real film may be impure. Growth doesn't count as self-limited where a longer dose of the precursor, or of a co-reactant with Al or Zn, was found to raise the deposit steeply, to several layers. All four functionals put every checked deposition from a halide, a carbonyl or RuO4 too far uphill, by about half of its enthalpy's mean size, so a lack of growth, or etching, may be false even where they agree. This model missed our pass mark against published processes (70% of each outcome right, and temperatures within 50 K, better than guessing their median and 75% in order). So did an earlier version, whose cases guided its changes. It ran at its own doses, on flat faces, and is fitted to no case, but wasn't built blind to any. Growth counted, self-limited or not, at any temperature that the paper tried, unless one foreign solid stayed favoured. The figures are rev-vdW-DF2's. Its new cases are too few for a pass. Of 6 processes that grew the metal, it grew it in 3, but all of those are just old cases with one more dose. In 6 that grew an oxide or a nitride, it grew no metal, but nothing else either. For 7 precursors, its temperatures of decomposition were a mean 219 K from the published ones (42% of the absolute temperature; +162 K with its sign), or 120 K (23%; +40 K) if their carbon can become graphite, against 85 K for guessing their median. Many of the published ones are only upper bounds, and one is disputed. On the old cases, which are no test of the changes, it grew the metal in 19 of the 24 that did (RPBE in 4, and rev-vdW-DF2 in 2 if every adsorbate crowds every other), and wrongly in 3 of the 11 that didn't. It was off by 78 K (16%; +58 K) in 18 lowest reported temperatures of growth, against 47 K for guessing, and by 267 K (50%; +255 K) in 8 of decomposition, or 126 K (24%; +37 K) with graphite, against 86 K. Temperatures outside 50 to 650 °C count as those ends, and without graphite 9 of the 15 precursors didn't decompose below 650 °C. Most of the processes that grew the metal burn the ligands of Ru, Rh or Ir, and none confirms the model's growth from a chloride, or of a silicide or an aluminide. The model also missed our pass mark on published processes for Co, Cu, Ni, Pt, W and four nitrides, with no silicide or aluminide among them. They were listed beforehand, but the model was then changed after runs on closely related cycles, and a few weren't calculated. In rev-vdW-DF2 it grew the metal in 13 of 15 that did (7 if every adsorbate crowds every other, and 4 in RPBE), though two of those were only a Cu precursor's own decomposition. The count stayed at 13 until more of nitrogen's steps were added, which made it 14, but that came after these results had been seen, so the gain is no test. It grew the metal in just 2 of 12 more that had been set aside as poorer tests. It grew a conducting nitride in 2 of 10 that did, and only from 450 °C. Of 28 that gave an oxide, another nitride or nothing, it wrongly grew the conductor in 11 (4 with that crowding), and nothing in 14. With O₂ or O₃ as the only co-reactant, all 12 processes of Co, Cu, Ni and W really gave oxides, but it gave the metal in 7. It was off by a mean 122 K (23% of the absolute temperature; +89 K with its sign) in 11 lowest reported temperatures of growth, most of all on the nitrides, against 79 K for guessing their median. In 11 temperatures of decomposition, many only bounds and none on Cu or Ni, it was off by 264 K (51%; +264 K), or 135 K (26%; +84 K) with graphite, against 66 K. Those figures count as 650 °C the 2 that didn't grow below that, and the 7 that didn't decompose (1 with graphite)."], "members": [{"member": "Mo((CH3)3CN)2(N(CH3)2)2", "note": "None up to 923 K in rev-vdW-DF2, r²SCAN+rVV10, optB88-vdW and RPBE. The precursor's carbon has no sink in the model's main runs, so any that stays shuts the face, and limits the growth by assumption. A lack of deposition by the precursor alone, or a window's upper end, is therefore no sign that it's stable. In the other limit, if its carbon can also become graphite with no barrier, which may be too easy, the precursor alone first goes on depositing at 550 °C in rev-vdW-DF2. Only bare C atoms and chains become graphite, so any other fragments can jam the face, and delay that by over 100 K. Near or below the simulated amounts of C*, DFT's layers rebuild the face or react, so their saturation is unsure, and a real face may go on reacting."}, {"member": "Mo((CH3)3CN)2Cl2", "note": "None up to 923 K in rev-vdW-DF2, r²SCAN+rVV10, optB88-vdW and RPBE. The cycles already deposit from 798 K in rev-vdW-DF2 (solid MoC), 873 K in r²SCAN+rVV10 (solid MoC) and 798 K in optB88-vdW (solid C), and only the favouring of that solid keeps this from counting. How much of it would form wasn't calculated. The precursor's carbon has no sink in the model's main runs, so any that stays shuts the face, and limits the growth by assumption. A lack of deposition by the precursor alone, or a window's upper end, is therefore no sign that it's stable. In the other limit, if its carbon can also become graphite with no barrier, which may be too easy, the precursor alone first goes on depositing at 625 °C in rev-vdW-DF2. Only bare C atoms and chains become graphite, so any other fragments can jam the face, and delay that by over 100 K."}, {"member": "Mo(C6H6)(CO)3", "note": "None up to 923 K in rev-vdW-DF2, r²SCAN+rVV10, optB88-vdW and RPBE. In optB88-vdW it may lie at a temperature above 673 K whose equations couldn't be integrated. The cycles already deposit from 798 K in optB88-vdW (solid C) and 373 K in RPBE (solid C), and only the favouring of that solid keeps this from counting. How much of it would form wasn't calculated. The precursor's carbon has no sink in the model's main runs, so any that stays shuts the face, and limits the growth by assumption. A lack of deposition by the precursor alone, or a window's upper end, is therefore no sign that it's stable. In the other limit, if its carbon can also become graphite with no barrier, which may be too easy, the precursor alone first goes on depositing at 225 °C in rev-vdW-DF2. Only bare C atoms and chains become graphite, so any other fragments can jam the face, and delay that by over 100 K. Growth counts as self-limited at 650 °C in optB88-vdW; 200 to 325 and 425 to 650 °C in RPBE, though it's unlimited at a lower temperature. Only thresholds tell the two apart, so it may still rise in step with the dose."}, {"member": "Mo(C6H6)2", "note": "None up to 923 K in rev-vdW-DF2, r²SCAN+rVV10 and optB88-vdW. Perhaps lower in RPBE. The precursor's carbon has no sink in the model's main runs, so any that stays shuts the face, and limits the growth by assumption. A lack of deposition by the precursor alone, or a window's upper end, is therefore no sign that it's stable. In the other limit, if its carbon can also become graphite with no barrier, which may be too easy, the precursor alone first goes on depositing at 150 °C in rev-vdW-DF2. Only bare C atoms and chains become graphite, so any other fragments can jam the face, and delay that by over 100 K. "}, {"member": "Mo(CH2CHCH2)4", "note": "None up to 923 K in rev-vdW-DF2, r²SCAN+rVV10, optB88-vdW and RPBE. The cycles already deposit from 898 K in optB88-vdW (solid MoC), and only the favouring of that solid keeps this from counting. How much of it would form wasn't calculated. As the precursor lands, a ligand already lets go of much of its hold on the metal, so its binding includes that, and its first barriers aren't those of the whole molecule. Whether a search finds such a form is partly chance, and can make similar precursors' binding differ by over 2 eV. The precursor's carbon has no sink in the model's main runs, so any that stays shuts the face, and limits the growth by assumption. A lack of deposition by the precursor alone, or a window's upper end, is therefore no sign that it's stable. In the other limit, if its carbon can also become graphite with no barrier, which may be too easy, the precursor alone first goes on depositing at 225 °C in rev-vdW-DF2. Only bare C atoms and chains become graphite, so any other fragments can jam the face, and delay that by over 100 K."}, {"member": "Mo(CH2CHCH2)Cp(CO)2", "note": "None up to 923 K in rev-vdW-DF2, r²SCAN+rVV10, optB88-vdW and RPBE. The cycles already deposit from 898 K in rev-vdW-DF2 (solid MoC) and 823 K in optB88-vdW (solid C), and only the favouring of that solid keeps this from counting. How much of it would form wasn't calculated. As the precursor lands, a ligand already lets go of much of its hold on the metal, so its binding includes that, and its first barriers aren't those of the whole molecule. Whether a search finds such a form is partly chance, and can make similar precursors' binding differ by over 2 eV. The precursor's carbon has no sink in the model's main runs, so any that stays shuts the face, and limits the growth by assumption. A lack of deposition by the precursor alone, or a window's upper end, is therefore no sign that it's stable. In the other limit, if its carbon can also become graphite with no barrier, which may be too easy, the precursor alone first goes on depositing at 525 °C in rev-vdW-DF2. Only bare C atoms and chains become graphite, so any other fragments can jam the face, and delay that by over 100 K."}, {"member": "Mo(CH2CHCHCH2)3", "note": "None up to 923 K in rev-vdW-DF2, r²SCAN+rVV10, optB88-vdW and RPBE. The cycles already deposit from 923 K in rev-vdW-DF2 (solid MoC) and 823 K in optB88-vdW (solid C), and only the favouring of that solid keeps this from counting. How much of it would form wasn't calculated. As the precursor lands, a ligand already lets go of much of its hold on the metal, so its binding includes that, and its first barriers aren't those of the whole molecule. Whether a search finds such a form is partly chance, and can make similar precursors' binding differ by over 2 eV. The precursor's carbon has no sink in the model's main runs, so any that stays shuts the face, and limits the growth by assumption. A lack of deposition by the precursor alone, or a window's upper end, is therefore no sign that it's stable. In the other limit, if its carbon can also become graphite with no barrier, which may be too easy, the precursor alone first goes on depositing at 125 °C in rev-vdW-DF2. Only bare C atoms and chains become graphite, so any other fragments can jam the face, and delay that by over 100 K."}, {"member": "Mo(CO)6", "note": "None up to 923 K in rev-vdW-DF2, optB88-vdW and RPBE. How much of it would form wasn't calculated. The precursor's carbon has no sink in the model's main runs, so any that stays shuts the face, and limits the growth by assumption. A lack of deposition by the precursor alone, or a window's upper end, is therefore no sign that it's stable. In the other limit, if its carbon can also become graphite with no barrier, which may be too easy, the precursor alone first goes on depositing at 125 °C in rev-vdW-DF2. Only bare C atoms and chains become graphite, so any other fragments can jam the face, and delay that by over 100 K. Near or below the simulated amounts of O*, DFT's layers rebuild the face or react, so their saturation is unsure, and a real face may go on reacting.", "r²SCAN+rVV10": 773.0}, {"member": "Mo(N(CH3)2)4", "note": "None up to 923 K in rev-vdW-DF2, r²SCAN+rVV10, optB88-vdW and RPBE. The cycles already deposit from 923 K in optB88-vdW (solid MoC), and only the favouring of that solid keeps this from counting. How much of it would form wasn't calculated. The precursor's carbon has no sink in the model's main runs, so any that stays shuts the face, and limits the growth by assumption. A lack of deposition by the precursor alone, or a window's upper end, is therefore no sign that it's stable. In the other limit, if its carbon can also become graphite with no barrier, which may be too easy, the precursor alone first goes on depositing at 525 °C in rev-vdW-DF2. Only bare C atoms and chains become graphite, so any other fragments can jam the face, and delay that by over 100 K. Near or below the simulated amounts of C*, DFT's layers rebuild the face or react, so their saturation is unsure, and a real face may go on reacting."}, {"member": "Mo(PF3)6", "note": "None up to 923 K in rev-vdW-DF2, r²SCAN+rVV10, optB88-vdW and RPBE."}, {"member": "Mo(PhEt)2", "note": "None up to 923 K in rev-vdW-DF2, r²SCAN+rVV10, optB88-vdW and RPBE. The cycles already deposit from 873 K in rev-vdW-DF2 (solid MoC) and 873 K in optB88-vdW (solid MoC), and only the favouring of that solid keeps this from counting. How much of it would form wasn't calculated. The precursor's carbon has no sink in the model's main runs, so any that stays shuts the face, and limits the growth by assumption. A lack of deposition by the precursor alone, or a window's upper end, is therefore no sign that it's stable. In the other limit, if its carbon can also become graphite with no barrier, which may be too easy, the precursor alone first goes on depositing at 200 °C in rev-vdW-DF2. Only bare C atoms and chains become graphite, so any other fragments can jam the face, and delay that by over 100 K."}, {"member": "Mo(PhMe)2", "note": "None up to 923 K in rev-vdW-DF2, r²SCAN+rVV10, optB88-vdW and RPBE. The cycles already deposit from 873 K in optB88-vdW (solid MoC), and only the favouring of that solid keeps this from counting. How much of it would form wasn't calculated. The precursor's carbon has no sink in the model's main runs, so any that stays shuts the face, and limits the growth by assumption. A lack of deposition by the precursor alone, or a window's upper end, is therefore no sign that it's stable. In the other limit, if its carbon can also become graphite with no barrier, which may be too easy, the precursor alone first goes on depositing at 100 °C in rev-vdW-DF2. Only bare C atoms and chains become graphite, so any other fragments can jam the face, and delay that by over 100 K."}, {"member": "Mo(acac)3", "note": "None up to 923 K in rev-vdW-DF2, r²SCAN+rVV10, optB88-vdW and RPBE. As the precursor lands, a ligand already lets go of much of its hold on the metal, so its binding includes that, and its first barriers aren't those of the whole molecule. Whether a search finds such a form is partly chance, and can make similar precursors' binding differ by over 2 eV. The precursor's carbon has no sink in the model's main runs, so any that stays shuts the face, and limits the growth by assumption. A lack of deposition by the precursor alone, or a window's upper end, is therefore no sign that it's stable. In the other limit, if its carbon can also become graphite with no barrier, which may be too easy, the precursor alone first goes on depositing at 625 °C in rev-vdW-DF2. Only bare C atoms and chains become graphite, so any other fragments can jam the face, and delay that by over 100 K."}, {"member": "MoBr4", "note": "None up to 923 K in RPBE. With shared crowding, 798 K. The cycles already deposit from 748 K in optB88-vdW (solid MoBr2), and only the favouring of that solid keeps this from counting. How much of it would form wasn't calculated. Up to 400 °C the film is etched as MoBr3 in only some functionals (375 to 400 °C in RPBE), so that may be their error. At 375 °C that gas's vapour pressure is about 1e-4 Pa in rev-vdW-DF2, 1e-6 Pa in r²SCAN+rVV10, 1e-5 Pa in optB88-vdW and 1e7 Pa in RPBE.", "rev-vdW-DF2": 723.0, "r²SCAN+rVV10": 823.0, "optB88-vdW": 773.0}, {"member": "MoCl4", "note": "None up to 923 K in r²SCAN+rVV10, optB88-vdW and RPBE. With shared crowding, none. At 550 °C rev-vdW-DF2 favours solid MoCl2 after MoCl4, by 0.05 eV an atom; and Mo2N after NH3, by 0.10 eV an atom. The model keeps such atoms on top, for another dose to remove, so a real film may be less pure, or that solid. Up to 400 °C the film is etched as MoCl3 in only some functionals (375 to 400 °C in RPBE), so that may be their error. At 375 °C that gas's vapour pressure is about 1e-4 Pa in rev-vdW-DF2, 1e-5 Pa in r²SCAN+rVV10, 1e-5 Pa in optB88-vdW and 1e8 Pa in RPBE.", "rev-vdW-DF2": 823.0}, {"member": "MoCl5", "note": "None up to 923 K in rev-vdW-DF2, r²SCAN+rVV10, optB88-vdW and RPBE. MoCl4 leaves as fast as its vapour pressure in the model allows at 50 °C in optB88-vdW. That rate is an upper bound, and the pressure can be several powers of ten off, so any etching, onset or end of growth there is unsure. Up to 400 °C the film is etched as MoCl4 in only some functionals (375 to 400 °C in RPBE), so that may be their error."}, {"member": "MoCp(CO)2(NO)", "note": "None up to 923 K in rev-vdW-DF2, r²SCAN+rVV10, optB88-vdW and RPBE. The cycles already deposit from 773 K in rev-vdW-DF2 (solid C), 773 K in r²SCAN+rVV10 (solid C) and 723 K in optB88-vdW (solid C), and only the favouring of that solid keeps this from counting. How much of it would form wasn't calculated. The precursor's carbon has no sink in the model's main runs, so any that stays shuts the face, and limits the growth by assumption. A lack of deposition by the precursor alone, or a window's upper end, is therefore no sign that it's stable. In the other limit, if its carbon can also become graphite with no barrier, which may be too easy, the precursor alone first goes on depositing at 575 °C in rev-vdW-DF2. Only bare C atoms and chains become graphite, so any other fragments can jam the face, and delay that by over 100 K."}, {"member": "MoCp2Cl2", "note": "None up to 923 K in rev-vdW-DF2, r²SCAN+rVV10, optB88-vdW and RPBE. The cycles already deposit from 923 K in optB88-vdW (solid MoC), and only the favouring of that solid keeps this from counting. How much of it would form wasn't calculated. As the precursor lands, a ligand already lets go of much of its hold on the metal, so its binding includes that, and its first barriers aren't those of the whole molecule. Whether a search finds such a form is partly chance, and can make similar precursors' binding differ by over 2 eV. The precursor's carbon has no sink in the model's main runs, so any that stays shuts the face, and limits the growth by assumption. A lack of deposition by the precursor alone, or a window's upper end, is therefore no sign that it's stable. In the other limit, if its carbon can also become graphite with no barrier, which may be too easy, the precursor alone first goes on depositing at 400 °C in rev-vdW-DF2. Only bare C atoms and chains become graphite, so any other fragments can jam the face, and delay that by over 100 K."}, {"member": "MoF5", "note": "None up to 923 K in RPBE. With shared crowding, none. The cycles already deposit from 448 K in r²SCAN+rVV10 (solid MoN) and 423 K in optB88-vdW (solid MoN), and only the favouring of that solid keeps this from counting. How much of it would form wasn't calculated. At 475 °C rev-vdW-DF2 favours solid MoN after NH3, by 0.17 eV an atom. The model keeps such atoms on top, for another dose to remove, so a real film may be less pure, or that solid. MoF4 leaves as fast as its vapour pressure in the model allows at 100 °C in rev-vdW-DF2; 175 to 225 °C in r²SCAN+rVV10; 150 to 175 °C in optB88-vdW. That rate is an upper bound, and the pressure can be several powers of ten off, so any etching, onset or end of growth there is unsure. Growth counts as self-limited at 525 to 650 °C in r²SCAN+rVV10; 500 to 650 °C in optB88-vdW, though it's unlimited at a lower temperature. Only thresholds tell the two apart, so it may still rise in step with the dose. Up to 400 °C the film is etched as MoF4 in only some functionals (325 to 400 °C in RPBE), so that may be their error.", "rev-vdW-DF2": 748.0, "r²SCAN+rVV10": 798.0, "optB88-vdW": 773.0}, {"member": "MoF6", "note": "None up to 923 K in RPBE. With shared crowding, none. At 475 °C rev-vdW-DF2 favours solid MoN after NH3, by 0.17 eV an atom. The model keeps such atoms on top, for another dose to remove, so a real film may be less pure, or that solid. Up to 400 °C the film is etched as MoF4 in only some functionals (350 to 400 °C in RPBE), so that may be their error.", "rev-vdW-DF2": 748.0, "r²SCAN+rVV10": 823.0, "optB88-vdW": 773.0}, {"member": "MoH2(EtCp)2", "note": "None up to 923 K in rev-vdW-DF2, r²SCAN+rVV10, optB88-vdW and RPBE. The cycles already deposit from 923 K in optB88-vdW (solid MoC) and 398 K in RPBE (solid Mo2C), and only the favouring of that solid keeps this from counting. How much of it would form wasn't calculated. As the precursor lands, a ligand already lets go of much of its hold on the metal, so its binding includes that, and its first barriers aren't those of the whole molecule. Whether a search finds such a form is partly chance, and can make similar precursors' binding differ by over 2 eV. The precursor's carbon has no sink in the model's main runs, so any that stays shuts the face, and limits the growth by assumption. A lack of deposition by the precursor alone, or a window's upper end, is therefore no sign that it's stable. In the other limit, if its carbon can also become graphite with no barrier, which may be too easy, the precursor alone first goes on depositing at 200 °C in rev-vdW-DF2. Only bare C atoms and chains become graphite, so any other fragments can jam the face, and delay that by over 100 K. Growth counts as self-limited at 475 to 650 °C in RPBE, though it's unlimited at a lower temperature. Only thresholds tell the two apart, so it may still rise in step with the dose. "}, {"member": "MoH2Cp2", "note": "None up to 923 K in rev-vdW-DF2, r²SCAN+rVV10, optB88-vdW and RPBE. The cycles already deposit from 923 K in rev-vdW-DF2 (solid MoC) and 848 K in optB88-vdW (solid C), and only the favouring of that solid keeps this from counting. How much of it would form wasn't calculated. As the precursor lands, a ligand already lets go of much of its hold on the metal, so its binding includes that, and its first barriers aren't those of the whole molecule. Whether a search finds such a form is partly chance, and can make similar precursors' binding differ by over 2 eV. The precursor's carbon has no sink in the model's main runs, so any that stays shuts the face, and limits the growth by assumption. A lack of deposition by the precursor alone, or a window's upper end, is therefore no sign that it's stable. In the other limit, if its carbon can also become graphite with no barrier, which may be too easy, the precursor alone first goes on depositing at 75 °C in rev-vdW-DF2. Only bare C atoms and chains become graphite, so any other fragments can jam the face, and delay that by over 100 K."}, {"member": "MoHCp(CO)3", "note": "None up to 923 K in rev-vdW-DF2, r²SCAN+rVV10, optB88-vdW and RPBE. The cycles already deposit from 798 K in rev-vdW-DF2 (solid MoC), 698 K in r²SCAN+rVV10 (solid C) and 698 K in optB88-vdW (solid C), and only the favouring of that solid keeps this from counting. How much of it would form wasn't calculated. The precursor's carbon has no sink in the model's main runs, so any that stays shuts the face, and limits the growth by assumption. A lack of deposition by the precursor alone, or a window's upper end, is therefore no sign that it's stable. In the other limit, if its carbon can also become graphite with no barrier, which may be too easy, the precursor alone first goes on depositing at 250 °C in rev-vdW-DF2. Only bare C atoms and chains become graphite, so any other fragments can jam the face, and delay that by over 100 K."}, {"member": "MoI4", "note": "With shared crowding, 823 K. How much of it would form wasn't calculated. MoI3 leaves as fast as its vapour pressure in the model allows at 400 to 425 °C in rev-vdW-DF2; 425 to 525 °C in r²SCAN+rVV10; 425 to 450 °C in optB88-vdW. That rate is an upper bound, and the pressure can be several powers of ten off, so any etching, onset or end of growth there is unsure. In rev-vdW-DF2 MoI4's dose is over 10,000 times its vapour pressure at 50 to 75 °C, so it would probably just condense there. The model doesn't let it, so any growth there may be false.", "rev-vdW-DF2": 723.0, "r²SCAN+rVV10": 773.0, "optB88-vdW": 748.0, "RPBE": 448.0}, {"member": "MoO2(acac)2", "note": "None up to 923 K in rev-vdW-DF2, r²SCAN+rVV10, optB88-vdW and RPBE. The cycles already deposit from 873 K in rev-vdW-DF2 (solid MoC), 923 K in r²SCAN+rVV10 (solid MoC) and 823 K in optB88-vdW (solid MoC), and only the favouring of that solid keeps this from counting. How much of it would form wasn't calculated. The precursor's carbon has no sink in the model's main runs, so any that stays shuts the face, and limits the growth by assumption. A lack of deposition by the precursor alone, or a window's upper end, is therefore no sign that it's stable. In the other limit, if its carbon can also become graphite with no barrier, which may be too easy, the precursor alone first goes on depositing at 625 °C in rev-vdW-DF2. Only bare C atoms and chains become graphite, so any other fragments can jam the face, and delay that by over 100 K."}, {"member": "MoO2Br2", "note": "None up to 923 K in rev-vdW-DF2, r²SCAN+rVV10, optB88-vdW and RPBE. Near or below the simulated amounts of O*, DFT's layers rebuild the face or react, so their saturation is unsure, and a real face may go on reacting."}, {"member": "MoO2Cl2", "note": "None up to 923 K in rev-vdW-DF2, r²SCAN+rVV10, optB88-vdW and RPBE. Near or below the simulated amounts of O*, DFT's layers rebuild the face or react, so their saturation is unsure, and a real face may go on reacting."}, {"member": "MoO2F2", "note": "None up to 923 K in rev-vdW-DF2, r²SCAN+rVV10, optB88-vdW and RPBE. Near or below the simulated amounts of O*, DFT's layers rebuild the face or react, so their saturation is unsure, and a real face may go on reacting."}, {"member": "MoO2I2", "note": "None up to 923 K in rev-vdW-DF2, r²SCAN+rVV10, optB88-vdW and RPBE. In rev-vdW-DF2 MoO2I2's dose is over 10,000 times its vapour pressure at 50 to 75 °C, so it would probably just condense there. The model doesn't let it, so any growth there may be false. Near or below the simulated amounts of O*, DFT's layers rebuild the face or react, so their saturation is unsure, and a real face may go on reacting."}, {"member": "MoOCl3", "note": "None up to 923 K in r²SCAN+rVV10, optB88-vdW and RPBE. The cycles already deposit from 648 K in rev-vdW-DF2 (solid MoN), and only the favouring of that solid keeps this from counting. How much of it would form wasn't calculated. MoCl3 or MoCl4 or MoOCl2 leaves as fast as its vapour pressure in the model allows at 50 to 150 and 350 to 375 °C in optB88-vdW. That rate is an upper bound, and the pressure can be several powers of ten off, so any etching, onset or end of growth there is unsure. Growth counts as self-limited at 575 to 625 °C in rev-vdW-DF2, though it's unlimited at a lower temperature. Only thresholds tell the two apart, so it may still rise in step with the dose. Up to 400 °C the film is etched as MoO2Cl2 in only some functionals (325 °C in RPBE), so that may be their error. Up to 400 °C the film is etched as MoCl4 in only some functionals (350 to 400 °C in RPBE), so that may be their error. Near or below the simulated amounts of O*, DFT's layers rebuild the face or react, so their saturation is unsure, and a real face may go on reacting.", "rev-vdW-DF2": 723.0}, {"member": "MoOCl4", "note": "None up to 923 K in rev-vdW-DF2, r²SCAN+rVV10, optB88-vdW and RPBE. Near or below the simulated amounts of O*, DFT's layers rebuild the face or react, so their saturation is unsure, and a real face may go on reacting."}, {"member": "MoOF4", "note": "None up to 923 K in r²SCAN+rVV10 and RPBE. With shared crowding, 873 K. At 475 °C rev-vdW-DF2 favours solid MoO2 after MoOF4, by 0.15 eV an atom; and MoN after NH3, by 0.17 eV an atom. The model keeps such atoms on top, for another dose to remove, so a real film may be less pure, or that solid. Up to 400 °C the film is etched as MoF4 in only some functionals (350 to 400 °C in RPBE), so that may be their error. Near or below the simulated amounts of O*, DFT's layers rebuild the face or react, so their saturation is unsure, and a real face may go on reacting.", "rev-vdW-DF2": 748.0, "optB88-vdW": 773.0}]}, {"quantity": "the lowest temperature at which the precursor by itself goes on depositing its metal, or a carbide, nitride, oxide or phosphide of it, in K", "methods_and_checks": ["Our own mean-field simulations of thermal ALD on one face of the film, every 25 °C from 50 to 650 °C, with rate constants from plane-wave DFT: rev-vdW-DF2's structures and vibrations, and each functional's single points. Doses are 10 Pa of the precursor for 2 s and 100 Pa of each co-reactant for 10 s. optB88-vdW is close kin to rev-vdW-DF2, and RPBE has no dispersion, which can give a molecule a false barrier to landing. The model has only the film's own surface and buries free carbon only where a quantity says so, so it can miss the decomposition that ends a real window. It assumes that by-products never return, so that an uphill cycle can run, that a dose of Si or B limits itself, and that just one layer of a compound film can react in a cycle, and mixes freely. It also assumes that H and a co-reactant's own species don't crowd the precursor's, though in DFT's layers they do. Many windows rest on that, so a note gives rev-vdW-DF2's value with shared crowding where it differs. Each cycle has its own list of steps, whose choice can change a carbon-bearing precursor's growth hundreds of times, and decide whether there is any. A full layer can jam, since a step's products need their whole size in it, which can give a false lack of growth. Growth can be very sensitive to those sizes: making one residue 7% smaller cut one cycle's a hundredfold, and giving fragments that differ only in H their own sizes, in place of one, moved some onsets by over 200 K, in several functionals alike. Growth counts as the film's where it's near its composition, the precursor doesn't go on depositing with its residues, and no one foreign solid stays favoured, with over one atom a nm² of its foreign elements on the face, through all the doses (in unlimited growth, the precursor's) of the last cycle, or of most of the last ones where they swing. One usually is after some dose, so a real film may be impure. Growth doesn't count as self-limited where a longer dose of the precursor, or of a co-reactant with Al or Zn, was found to raise the deposit steeply, to several layers. All four functionals put every checked deposition from a halide, a carbonyl or RuO4 too far uphill, by about half of its enthalpy's mean size, so a lack of growth, or etching, may be false even where they agree. This model missed our pass mark against published processes (70% of each outcome right, and temperatures within 50 K, better than guessing their median and 75% in order). So did an earlier version, whose cases guided its changes. It ran at its own doses, on flat faces, and is fitted to no case, but wasn't built blind to any. Growth counted, self-limited or not, at any temperature that the paper tried, unless one foreign solid stayed favoured. The figures are rev-vdW-DF2's. Its new cases are too few for a pass. Of 6 processes that grew the metal, it grew it in 3, but all of those are just old cases with one more dose. In 6 that grew an oxide or a nitride, it grew no metal, but nothing else either. For 7 precursors, its temperatures of decomposition were a mean 219 K from the published ones (42% of the absolute temperature; +162 K with its sign), or 120 K (23%; +40 K) if their carbon can become graphite, against 85 K for guessing their median. Many of the published ones are only upper bounds, and one is disputed. On the old cases, which are no test of the changes, it grew the metal in 19 of the 24 that did (RPBE in 4, and rev-vdW-DF2 in 2 if every adsorbate crowds every other), and wrongly in 3 of the 11 that didn't. It was off by 78 K (16%; +58 K) in 18 lowest reported temperatures of growth, against 47 K for guessing, and by 267 K (50%; +255 K) in 8 of decomposition, or 126 K (24%; +37 K) with graphite, against 86 K. Temperatures outside 50 to 650 °C count as those ends, and without graphite 9 of the 15 precursors didn't decompose below 650 °C. Most of the processes that grew the metal burn the ligands of Ru, Rh or Ir, and none confirms the model's growth from a chloride, or of a silicide or an aluminide. The model also missed our pass mark on published processes for Co, Cu, Ni, Pt, W and four nitrides, with no silicide or aluminide among them. They were listed beforehand, but the model was then changed after runs on closely related cycles, and a few weren't calculated. In rev-vdW-DF2 it grew the metal in 13 of 15 that did (7 if every adsorbate crowds every other, and 4 in RPBE), though two of those were only a Cu precursor's own decomposition. The count stayed at 13 until more of nitrogen's steps were added, which made it 14, but that came after these results had been seen, so the gain is no test. It grew the metal in just 2 of 12 more that had been set aside as poorer tests. It grew a conducting nitride in 2 of 10 that did, and only from 450 °C. Of 28 that gave an oxide, another nitride or nothing, it wrongly grew the conductor in 11 (4 with that crowding), and nothing in 14. With O₂ or O₃ as the only co-reactant, all 12 processes of Co, Cu, Ni and W really gave oxides, but it gave the metal in 7. It was off by a mean 122 K (23% of the absolute temperature; +89 K with its sign) in 11 lowest reported temperatures of growth, most of all on the nitrides, against 79 K for guessing their median. In 11 temperatures of decomposition, many only bounds and none on Cu or Ni, it was off by 264 K (51%; +264 K), or 135 K (26%; +84 K) with graphite, against 66 K. Those figures count as 650 °C the 2 that didn't grow below that, and the 7 that didn't decompose (1 with graphite)."], "members": [{"member": "Mo((CH3)3CN)2(N(CH3)2)2", "note": "No temperature can be given in rev-vdW-DF2, r²SCAN+rVV10, optB88-vdW and RPBE. The precursor's carbon has no sink in the model's main runs, so any that stays shuts the face, and limits the growth by assumption. A lack of deposition by the precursor alone, or a window's upper end, is therefore no sign that it's stable. In the other limit, if its carbon can also become graphite with no barrier, which may be too easy, the precursor alone first goes on depositing at 550 °C in rev-vdW-DF2. Only bare C atoms and chains become graphite, so any other fragments can jam the face, and delay that by over 100 K. Near or below the simulated amounts of C*, DFT's layers rebuild the face or react, so their saturation is unsure, and a real face may go on reacting."}, {"member": "Mo((CH3)3CN)2Cl2", "note": "No temperature can be given in rev-vdW-DF2, r²SCAN+rVV10, optB88-vdW and RPBE. The precursor's carbon has no sink in the model's main runs, so any that stays shuts the face, and limits the growth by assumption. A lack of deposition by the precursor alone, or a window's upper end, is therefore no sign that it's stable. In the other limit, if its carbon can also become graphite with no barrier, which may be too easy, the precursor alone first goes on depositing at 625 °C in rev-vdW-DF2. Only bare C atoms and chains become graphite, so any other fragments can jam the face, and delay that by over 100 K."}, {"member": "Mo(C6H6)(CO)3", "note": "The precursor's carbon has no sink in the model's main runs, so any that stays shuts the face, and limits the growth by assumption. A lack of deposition by the precursor alone, or a window's upper end, is therefore no sign that it's stable. In the other limit, if its carbon can also become graphite with no barrier, which may be too easy, the precursor alone first goes on depositing at 225 °C in rev-vdW-DF2. Only bare C atoms and chains become graphite, so any other fragments can jam the face, and delay that by over 100 K.", "rev-vdW-DF2": 648.0, "optB88-vdW": 523.0, "RPBE": 398.0}, {"member": "Mo(C6H6)2", "note": "Perhaps lower in RPBE. The precursor's carbon has no sink in the model's main runs, so any that stays shuts the face, and limits the growth by assumption. A lack of deposition by the precursor alone, or a window's upper end, is therefore no sign that it's stable. In the other limit, if its carbon can also become graphite with no barrier, which may be too easy, the precursor alone first goes on depositing at 150 °C in rev-vdW-DF2. Only bare C atoms and chains become graphite, so any other fragments can jam the face, and delay that by over 100 K."}, {"member": "Mo(CH2CHCH2)4", "note": "No temperature can be given in rev-vdW-DF2, r²SCAN+rVV10, optB88-vdW and RPBE. As the precursor lands, a ligand already lets go of much of its hold on the metal, so its binding includes that, and its first barriers aren't those of the whole molecule. Whether a search finds such a form is partly chance, and can make similar precursors' binding differ by over 2 eV. The precursor's carbon has no sink in the model's main runs, so any that stays shuts the face, and limits the growth by assumption. A lack of deposition by the precursor alone, or a window's upper end, is therefore no sign that it's stable. In the other limit, if its carbon can also become graphite with no barrier, which may be too easy, the precursor alone first goes on depositing at 225 °C in rev-vdW-DF2. Only bare C atoms and chains become graphite, so any other fragments can jam the face, and delay that by over 100 K."}, {"member": "Mo(CH2CHCH2)Cp(CO)2", "note": "No temperature can be given in rev-vdW-DF2, r²SCAN+rVV10, optB88-vdW and RPBE. As the precursor lands, a ligand already lets go of much of its hold on the metal, so its binding includes that, and its first barriers aren't those of the whole molecule. Whether a search finds such a form is partly chance, and can make similar precursors' binding differ by over 2 eV. The precursor's carbon has no sink in the model's main runs, so any that stays shuts the face, and limits the growth by assumption. A lack of deposition by the precursor alone, or a window's upper end, is therefore no sign that it's stable. In the other limit, if its carbon can also become graphite with no barrier, which may be too easy, the precursor alone first goes on depositing at 525 °C in rev-vdW-DF2. Only bare C atoms and chains become graphite, so any other fragments can jam the face, and delay that by over 100 K."}, {"member": "Mo(CH2CHCHCH2)3", "note": "No temperature can be given in rev-vdW-DF2, r²SCAN+rVV10, optB88-vdW and RPBE. As the precursor lands, a ligand already lets go of much of its hold on the metal, so its binding includes that, and its first barriers aren't those of the whole molecule. Whether a search finds such a form is partly chance, and can make similar precursors' binding differ by over 2 eV. The precursor's carbon has no sink in the model's main runs, so any that stays shuts the face, and limits the growth by assumption. A lack of deposition by the precursor alone, or a window's upper end, is therefore no sign that it's stable. In the other limit, if its carbon can also become graphite with no barrier, which may be too easy, the precursor alone first goes on depositing at 125 °C in rev-vdW-DF2. Only bare C atoms and chains become graphite, so any other fragments can jam the face, and delay that by over 100 K."}, {"member": "Mo(CO)6", "note": "Perhaps lower in RPBE. The precursor's carbon has no sink in the model's main runs, so any that stays shuts the face, and limits the growth by assumption. A lack of deposition by the precursor alone, or a window's upper end, is therefore no sign that it's stable. In the other limit, if its carbon can also become graphite with no barrier, which may be too easy, the precursor alone first goes on depositing at 125 °C in rev-vdW-DF2. Only bare C atoms and chains become graphite, so any other fragments can jam the face, and delay that by over 100 K. Near or below the simulated amounts of O*, DFT's layers rebuild the face or react, so their saturation is unsure, and a real face may go on reacting.", "rev-vdW-DF2": 398.0, "r²SCAN+rVV10": 423.0, "optB88-vdW": 398.0}, {"member": "Mo(N(CH3)2)4", "note": "No temperature can be given in rev-vdW-DF2, r²SCAN+rVV10, optB88-vdW and RPBE. The precursor's carbon has no sink in the model's main runs, so any that stays shuts the face, and limits the growth by assumption. A lack of deposition by the precursor alone, or a window's upper end, is therefore no sign that it's stable. In the other limit, if its carbon can also become graphite with no barrier, which may be too easy, the precursor alone first goes on depositing at 525 °C in rev-vdW-DF2. Only bare C atoms and chains become graphite, so any other fragments can jam the face, and delay that by over 100 K. Near or below the simulated amounts of C*, DFT's layers rebuild the face or react, so their saturation is unsure, and a real face may go on reacting."}, {"member": "Mo(PF3)6", "note": "None up to 923 K in rev-vdW-DF2, r²SCAN+rVV10, optB88-vdW and RPBE."}, {"member": "Mo(PhEt)2", "note": "No temperature can be given in r²SCAN+rVV10 and RPBE. With shared crowding, 873 K. The precursor's carbon has no sink in the model's main runs, so any that stays shuts the face, and limits the growth by assumption. A lack of deposition by the precursor alone, or a window's upper end, is therefore no sign that it's stable. In the other limit, if its carbon can also become graphite with no barrier, which may be too easy, the precursor alone first goes on depositing at 200 °C in rev-vdW-DF2. Only bare C atoms and chains become graphite, so any other fragments can jam the face, and delay that by over 100 K.", "rev-vdW-DF2": 923.0, "optB88-vdW": 898.0}, {"member": "Mo(PhMe)2", "note": "No temperature can be given in rev-vdW-DF2, r²SCAN+rVV10, optB88-vdW and RPBE. The precursor's carbon has no sink in the model's main runs, so any that stays shuts the face, and limits the growth by assumption. A lack of deposition by the precursor alone, or a window's upper end, is therefore no sign that it's stable. In the other limit, if its carbon can also become graphite with no barrier, which may be too easy, the precursor alone first goes on depositing at 100 °C in rev-vdW-DF2. Only bare C atoms and chains become graphite, so any other fragments can jam the face, and delay that by over 100 K."}, {"member": "Mo(acac)3", "note": "No temperature can be given in rev-vdW-DF2, r²SCAN+rVV10, optB88-vdW and RPBE. As the precursor lands, a ligand already lets go of much of its hold on the metal, so its binding includes that, and its first barriers aren't those of the whole molecule. Whether a search finds such a form is partly chance, and can make similar precursors' binding differ by over 2 eV. The precursor's carbon has no sink in the model's main runs, so any that stays shuts the face, and limits the growth by assumption. A lack of deposition by the precursor alone, or a window's upper end, is therefore no sign that it's stable. In the other limit, if its carbon can also become graphite with no barrier, which may be too easy, the precursor alone first goes on depositing at 625 °C in rev-vdW-DF2. Only bare C atoms and chains become graphite, so any other fragments can jam the face, and delay that by over 100 K."}, {"member": "MoBr4", "note": "None up to 923 K in RPBE.", "rev-vdW-DF2": 723.0, "r²SCAN+rVV10": 823.0, "optB88-vdW": 748.0}, {"member": "MoCl4", "note": "None up to 923 K in rev-vdW-DF2, r²SCAN+rVV10, optB88-vdW and RPBE."}, {"member": "MoCl5", "note": "None up to 923 K in rev-vdW-DF2, r²SCAN+rVV10, optB88-vdW and RPBE. MoCl4 leaves as fast as its vapour pressure in the model allows at 50 °C in optB88-vdW. That rate is an upper bound, and the pressure can be several powers of ten off, so any etching, onset or end of growth there is unsure."}, {"member": "MoCp(CO)2(NO)", "note": "No temperature can be given in rev-vdW-DF2, r²SCAN+rVV10, optB88-vdW and RPBE. The precursor's carbon has no sink in the model's main runs, so any that stays shuts the face, and limits the growth by assumption. A lack of deposition by the precursor alone, or a window's upper end, is therefore no sign that it's stable. In the other limit, if its carbon can also become graphite with no barrier, which may be too easy, the precursor alone first goes on depositing at 575 °C in rev-vdW-DF2. Only bare C atoms and chains become graphite, so any other fragments can jam the face, and delay that by over 100 K."}, {"member": "MoCp2Cl2", "note": "No temperature can be given in rev-vdW-DF2, r²SCAN+rVV10, optB88-vdW and RPBE. As the precursor lands, a ligand already lets go of much of its hold on the metal, so its binding includes that, and its first barriers aren't those of the whole molecule. Whether a search finds such a form is partly chance, and can make similar precursors' binding differ by over 2 eV. The precursor's carbon has no sink in the model's main runs, so any that stays shuts the face, and limits the growth by assumption. A lack of deposition by the precursor alone, or a window's upper end, is therefore no sign that it's stable. In the other limit, if its carbon can also become graphite with no barrier, which may be too easy, the precursor alone first goes on depositing at 400 °C in rev-vdW-DF2. Only bare C atoms and chains become graphite, so any other fragments can jam the face, and delay that by over 100 K."}, {"member": "MoF5", "note": "None up to 923 K in rev-vdW-DF2 and RPBE. MoF4 leaves as fast as its vapour pressure in the model allows at 100 °C in rev-vdW-DF2; 175 to 225 °C in r²SCAN+rVV10; 150 to 175 °C in optB88-vdW. That rate is an upper bound, and the pressure can be several powers of ten off, so any etching, onset or end of growth there is unsure.", "r²SCAN+rVV10": 448.0, "optB88-vdW": 423.0}, {"member": "MoF6", "note": "None up to 923 K in rev-vdW-DF2, r²SCAN+rVV10, optB88-vdW and RPBE."}, {"member": "MoH2(EtCp)2", "note": "No temperature can be given in rev-vdW-DF2, r²SCAN+rVV10 and optB88-vdW. As the precursor lands, a ligand already lets go of much of its hold on the metal, so its binding includes that, and its first barriers aren't those of the whole molecule. Whether a search finds such a form is partly chance, and can make similar precursors' binding differ by over 2 eV. The precursor's carbon has no sink in the model's main runs, so any that stays shuts the face, and limits the growth by assumption. A lack of deposition by the precursor alone, or a window's upper end, is therefore no sign that it's stable. In the other limit, if its carbon can also become graphite with no barrier, which may be too easy, the precursor alone first goes on depositing at 200 °C in rev-vdW-DF2. Only bare C atoms and chains become graphite, so any other fragments can jam the face, and delay that by over 100 K.", "RPBE": 398.0}, {"member": "MoH2Cp2", "note": "No temperature can be given in rev-vdW-DF2, r²SCAN+rVV10, optB88-vdW and RPBE. As the precursor lands, a ligand already lets go of much of its hold on the metal, so its binding includes that, and its first barriers aren't those of the whole molecule. Whether a search finds such a form is partly chance, and can make similar precursors' binding differ by over 2 eV. The precursor's carbon has no sink in the model's main runs, so any that stays shuts the face, and limits the growth by assumption. A lack of deposition by the precursor alone, or a window's upper end, is therefore no sign that it's stable. In the other limit, if its carbon can also become graphite with no barrier, which may be too easy, the precursor alone first goes on depositing at 75 °C in rev-vdW-DF2. Only bare C atoms and chains become graphite, so any other fragments can jam the face, and delay that by over 100 K."}, {"member": "MoHCp(CO)3", "note": "No temperature can be given in rev-vdW-DF2, r²SCAN+rVV10 and optB88-vdW. The precursor's carbon has no sink in the model's main runs, so any that stays shuts the face, and limits the growth by assumption. A lack of deposition by the precursor alone, or a window's upper end, is therefore no sign that it's stable. In the other limit, if its carbon can also become graphite with no barrier, which may be too easy, the precursor alone first goes on depositing at 250 °C in rev-vdW-DF2. Only bare C atoms and chains become graphite, so any other fragments can jam the face, and delay that by over 100 K.", "RPBE": 523.0}, {"member": "MoI4", "note": "MoI3 leaves as fast as its vapour pressure in the model allows at 400 to 425 °C in rev-vdW-DF2; 425 to 525 °C in r²SCAN+rVV10; 425 to 450 °C in optB88-vdW. That rate is an upper bound, and the pressure can be several powers of ten off, so any etching, onset or end of growth there is unsure. In rev-vdW-DF2 MoI4's dose is over 10,000 times its vapour pressure at 50 to 75 °C, so it would probably just condense there. The model doesn't let it, so any growth there may be false.", "rev-vdW-DF2": 523.0, "optB88-vdW": 548.0, "RPBE": 448.0}, {"member": "MoO2(acac)2", "note": "No temperature can be given in rev-vdW-DF2, r²SCAN+rVV10, optB88-vdW and RPBE. The precursor's carbon has no sink in the model's main runs, so any that stays shuts the face, and limits the growth by assumption. A lack of deposition by the precursor alone, or a window's upper end, is therefore no sign that it's stable. In the other limit, if its carbon can also become graphite with no barrier, which may be too easy, the precursor alone first goes on depositing at 625 °C in rev-vdW-DF2. Only bare C atoms and chains become graphite, so any other fragments can jam the face, and delay that by over 100 K."}, {"member": "MoO2Br2", "note": "None up to 923 K in rev-vdW-DF2, r²SCAN+rVV10, optB88-vdW and RPBE. Near or below the simulated amounts of O*, DFT's layers rebuild the face or react, so their saturation is unsure, and a real face may go on reacting."}, {"member": "MoO2Cl2", "note": "None up to 923 K in rev-vdW-DF2, r²SCAN+rVV10, optB88-vdW and RPBE. Near or below the simulated amounts of O*, DFT's layers rebuild the face or react, so their saturation is unsure, and a real face may go on reacting."}, {"member": "MoO2F2", "note": "None up to 923 K in rev-vdW-DF2, r²SCAN+rVV10, optB88-vdW and RPBE. Near or below the simulated amounts of O*, DFT's layers rebuild the face or react, so their saturation is unsure, and a real face may go on reacting."}, {"member": "MoO2I2", "note": "None up to 923 K in rev-vdW-DF2, r²SCAN+rVV10, optB88-vdW and RPBE. In rev-vdW-DF2 MoO2I2's dose is over 10,000 times its vapour pressure at 50 to 75 °C, so it would probably just condense there. The model doesn't let it, so any growth there may be false. Near or below the simulated amounts of O*, DFT's layers rebuild the face or react, so their saturation is unsure, and a real face may go on reacting."}, {"member": "MoOCl3", "note": "None up to 923 K in r²SCAN+rVV10, optB88-vdW and RPBE. MoCl3 or MoCl4 or MoOCl2 leaves as fast as its vapour pressure in the model allows at 50 to 150 and 350 to 375 °C in optB88-vdW. That rate is an upper bound, and the pressure can be several powers of ten off, so any etching, onset or end of growth there is unsure. Near or below the simulated amounts of O*, DFT's layers rebuild the face or react, so their saturation is unsure, and a real face may go on reacting.", "rev-vdW-DF2": 648.0}, {"member": "MoOCl4", "note": "None up to 923 K in rev-vdW-DF2, r²SCAN+rVV10, optB88-vdW and RPBE. Near or below the simulated amounts of O*, DFT's layers rebuild the face or react, so their saturation is unsure, and a real face may go on reacting."}, {"member": "MoOF4", "note": "None up to 923 K in rev-vdW-DF2, r²SCAN+rVV10, optB88-vdW and RPBE. Near or below the simulated amounts of O*, DFT's layers rebuild the face or react, so their saturation is unsure, and a real face may go on reacting."}]}, {"quantity": "the lowest temperature at which one dose of the precursor by itself leaves a C atom a nm² in broken ligands, in K", "methods_and_checks": ["Our own mean-field simulations of thermal ALD on one face of the film, every 25 °C from 50 to 650 °C, with rate constants from plane-wave DFT: rev-vdW-DF2's structures and vibrations, and each functional's single points. Doses are 10 Pa of the precursor for 2 s and 100 Pa of each co-reactant for 10 s. optB88-vdW is close kin to rev-vdW-DF2, and RPBE has no dispersion, which can give a molecule a false barrier to landing. The model has only the film's own surface and buries free carbon only where a quantity says so, so it can miss the decomposition that ends a real window. It assumes that by-products never return, so that an uphill cycle can run, that a dose of Si or B limits itself, and that just one layer of a compound film can react in a cycle, and mixes freely. It also assumes that H and a co-reactant's own species don't crowd the precursor's, though in DFT's layers they do. Many windows rest on that, so a note gives rev-vdW-DF2's value with shared crowding where it differs. Each cycle has its own list of steps, whose choice can change a carbon-bearing precursor's growth hundreds of times, and decide whether there is any. A full layer can jam, since a step's products need their whole size in it, which can give a false lack of growth. Growth can be very sensitive to those sizes: making one residue 7% smaller cut one cycle's a hundredfold, and giving fragments that differ only in H their own sizes, in place of one, moved some onsets by over 200 K, in several functionals alike. Growth counts as the film's where it's near its composition, the precursor doesn't go on depositing with its residues, and no one foreign solid stays favoured, with over one atom a nm² of its foreign elements on the face, through all the doses (in unlimited growth, the precursor's) of the last cycle, or of most of the last ones where they swing. One usually is after some dose, so a real film may be impure. Growth doesn't count as self-limited where a longer dose of the precursor, or of a co-reactant with Al or Zn, was found to raise the deposit steeply, to several layers. All four functionals put every checked deposition from a halide, a carbonyl or RuO4 too far uphill, by about half of its enthalpy's mean size, so a lack of growth, or etching, may be false even where they agree. This model missed our pass mark against published processes (70% of each outcome right, and temperatures within 50 K, better than guessing their median and 75% in order). So did an earlier version, whose cases guided its changes. It ran at its own doses, on flat faces, and is fitted to no case, but wasn't built blind to any. Growth counted, self-limited or not, at any temperature that the paper tried, unless one foreign solid stayed favoured. The figures are rev-vdW-DF2's. Its new cases are too few for a pass. Of 6 processes that grew the metal, it grew it in 3, but all of those are just old cases with one more dose. In 6 that grew an oxide or a nitride, it grew no metal, but nothing else either. For 7 precursors, its temperatures of decomposition were a mean 219 K from the published ones (42% of the absolute temperature; +162 K with its sign), or 120 K (23%; +40 K) if their carbon can become graphite, against 85 K for guessing their median. Many of the published ones are only upper bounds, and one is disputed. On the old cases, which are no test of the changes, it grew the metal in 19 of the 24 that did (RPBE in 4, and rev-vdW-DF2 in 2 if every adsorbate crowds every other), and wrongly in 3 of the 11 that didn't. It was off by 78 K (16%; +58 K) in 18 lowest reported temperatures of growth, against 47 K for guessing, and by 267 K (50%; +255 K) in 8 of decomposition, or 126 K (24%; +37 K) with graphite, against 86 K. Temperatures outside 50 to 650 °C count as those ends, and without graphite 9 of the 15 precursors didn't decompose below 650 °C. Most of the processes that grew the metal burn the ligands of Ru, Rh or Ir, and none confirms the model's growth from a chloride, or of a silicide or an aluminide. The model also missed our pass mark on published processes for Co, Cu, Ni, Pt, W and four nitrides, with no silicide or aluminide among them. They were listed beforehand, but the model was then changed after runs on closely related cycles, and a few weren't calculated. In rev-vdW-DF2 it grew the metal in 13 of 15 that did (7 if every adsorbate crowds every other, and 4 in RPBE), though two of those were only a Cu precursor's own decomposition. The count stayed at 13 until more of nitrogen's steps were added, which made it 14, but that came after these results had been seen, so the gain is no test. It grew the metal in just 2 of 12 more that had been set aside as poorer tests. It grew a conducting nitride in 2 of 10 that did, and only from 450 °C. Of 28 that gave an oxide, another nitride or nothing, it wrongly grew the conductor in 11 (4 with that crowding), and nothing in 14. With O₂ or O₃ as the only co-reactant, all 12 processes of Co, Cu, Ni and W really gave oxides, but it gave the metal in 7. It was off by a mean 122 K (23% of the absolute temperature; +89 K with its sign) in 11 lowest reported temperatures of growth, most of all on the nitrides, against 79 K for guessing their median. In 11 temperatures of decomposition, many only bounds and none on Cu or Ni, it was off by 264 K (51%; +264 K), or 135 K (26%; +84 K) with graphite, against 66 K. Those figures count as 650 °C the 2 that didn't grow below that, and the 7 that didn't decompose (1 with graphite)."], "members": [{"member": "Mo((CH3)3CN)2(N(CH3)2)2", "note": "None up to 923 K in RPBE. Perhaps lower in rev-vdW-DF2, r²SCAN+rVV10 and optB88-vdW. The precursor's carbon has no sink in the model's main runs, so any that stays shuts the face, and limits the growth by assumption. A lack of deposition by the precursor alone, or a window's upper end, is therefore no sign that it's stable. In the other limit, if its carbon can also become graphite with no barrier, which may be too easy, the precursor alone first goes on depositing at 550 °C in rev-vdW-DF2. Only bare C atoms and chains become graphite, so any other fragments can jam the face, and delay that by over 100 K. Near or below the simulated amounts of C*, DFT's layers rebuild the face or react, so their saturation is unsure, and a real face may go on reacting."}, {"member": "Mo((CH3)3CN)2Cl2", "note": "Perhaps lower in rev-vdW-DF2, r²SCAN+rVV10, optB88-vdW and RPBE. The precursor's carbon has no sink in the model's main runs, so any that stays shuts the face, and limits the growth by assumption. A lack of deposition by the precursor alone, or a window's upper end, is therefore no sign that it's stable. In the other limit, if its carbon can also become graphite with no barrier, which may be too easy, the precursor alone first goes on depositing at 625 °C in rev-vdW-DF2. Only bare C atoms and chains become graphite, so any other fragments can jam the face, and delay that by over 100 K."}, {"member": "Mo(C6H6)(CO)3", "note": "The precursor's carbon has no sink in the model's main runs, so any that stays shuts the face, and limits the growth by assumption. A lack of deposition by the precursor alone, or a window's upper end, is therefore no sign that it's stable. In the other limit, if its carbon can also become graphite with no barrier, which may be too easy, the precursor alone first goes on depositing at 225 °C in rev-vdW-DF2. Only bare C atoms and chains become graphite, so any other fragments can jam the face, and delay that by over 100 K.", "rev-vdW-DF2": 473.0, "r²SCAN+rVV10": 498.0, "optB88-vdW": 473.0, "RPBE": 373.0}, {"member": "Mo(C6H6)2", "note": "Perhaps lower in rev-vdW-DF2, r²SCAN+rVV10, optB88-vdW and RPBE. The precursor's carbon has no sink in the model's main runs, so any that stays shuts the face, and limits the growth by assumption. A lack of deposition by the precursor alone, or a window's upper end, is therefore no sign that it's stable. In the other limit, if its carbon can also become graphite with no barrier, which may be too easy, the precursor alone first goes on depositing at 150 °C in rev-vdW-DF2. Only bare C atoms and chains become graphite, so any other fragments can jam the face, and delay that by over 100 K."}, {"member": "Mo(CH2CHCH2)4", "note": "Perhaps lower in rev-vdW-DF2, r²SCAN+rVV10, optB88-vdW and RPBE. As the precursor lands, a ligand already lets go of much of its hold on the metal, so its binding includes that, and its first barriers aren't those of the whole molecule. Whether a search finds such a form is partly chance, and can make similar precursors' binding differ by over 2 eV. The precursor's carbon has no sink in the model's main runs, so any that stays shuts the face, and limits the growth by assumption. A lack of deposition by the precursor alone, or a window's upper end, is therefore no sign that it's stable. In the other limit, if its carbon can also become graphite with no barrier, which may be too easy, the precursor alone first goes on depositing at 225 °C in rev-vdW-DF2. Only bare C atoms and chains become graphite, so any other fragments can jam the face, and delay that by over 100 K."}, {"member": "Mo(CH2CHCH2)Cp(CO)2", "note": "Perhaps lower in rev-vdW-DF2, r²SCAN+rVV10, optB88-vdW and RPBE. As the precursor lands, a ligand already lets go of much of its hold on the metal, so its binding includes that, and its first barriers aren't those of the whole molecule. Whether a search finds such a form is partly chance, and can make similar precursors' binding differ by over 2 eV. The precursor's carbon has no sink in the model's main runs, so any that stays shuts the face, and limits the growth by assumption. A lack of deposition by the precursor alone, or a window's upper end, is therefore no sign that it's stable. In the other limit, if its carbon can also become graphite with no barrier, which may be too easy, the precursor alone first goes on depositing at 525 °C in rev-vdW-DF2. Only bare C atoms and chains become graphite, so any other fragments can jam the face, and delay that by over 100 K."}, {"member": "Mo(CH2CHCHCH2)3", "note": "Perhaps lower in rev-vdW-DF2, r²SCAN+rVV10, optB88-vdW and RPBE. As the precursor lands, a ligand already lets go of much of its hold on the metal, so its binding includes that, and its first barriers aren't those of the whole molecule. Whether a search finds such a form is partly chance, and can make similar precursors' binding differ by over 2 eV. The precursor's carbon has no sink in the model's main runs, so any that stays shuts the face, and limits the growth by assumption. A lack of deposition by the precursor alone, or a window's upper end, is therefore no sign that it's stable. In the other limit, if its carbon can also become graphite with no barrier, which may be too easy, the precursor alone first goes on depositing at 125 °C in rev-vdW-DF2. Only bare C atoms and chains become graphite, so any other fragments can jam the face, and delay that by over 100 K."}, {"member": "Mo(CO)6", "note": "The precursor's carbon has no sink in the model's main runs, so any that stays shuts the face, and limits the growth by assumption. A lack of deposition by the precursor alone, or a window's upper end, is therefore no sign that it's stable. In the other limit, if its carbon can also become graphite with no barrier, which may be too easy, the precursor alone first goes on depositing at 125 °C in rev-vdW-DF2. Only bare C atoms and chains become graphite, so any other fragments can jam the face, and delay that by over 100 K. Near or below the simulated amounts of O*, DFT's layers rebuild the face or react, so their saturation is unsure, and a real face may go on reacting.", "rev-vdW-DF2": 473.0, "r²SCAN+rVV10": 523.0, "optB88-vdW": 448.0, "RPBE": 398.0}, {"member": "Mo(N(CH3)2)4", "note": "Perhaps lower in rev-vdW-DF2, r²SCAN+rVV10, optB88-vdW and RPBE. The precursor's carbon has no sink in the model's main runs, so any that stays shuts the face, and limits the growth by assumption. A lack of deposition by the precursor alone, or a window's upper end, is therefore no sign that it's stable. In the other limit, if its carbon can also become graphite with no barrier, which may be too easy, the precursor alone first goes on depositing at 525 °C in rev-vdW-DF2. Only bare C atoms and chains become graphite, so any other fragments can jam the face, and delay that by over 100 K. Near or below the simulated amounts of C*, DFT's layers rebuild the face or react, so their saturation is unsure, and a real face may go on reacting."}, {"member": "Mo(PhEt)2", "note": "None up to 923 K in RPBE. Perhaps lower in rev-vdW-DF2, r²SCAN+rVV10 and optB88-vdW. The precursor's carbon has no sink in the model's main runs, so any that stays shuts the face, and limits the growth by assumption. A lack of deposition by the precursor alone, or a window's upper end, is therefore no sign that it's stable. In the other limit, if its carbon can also become graphite with no barrier, which may be too easy, the precursor alone first goes on depositing at 200 °C in rev-vdW-DF2. Only bare C atoms and chains become graphite, so any other fragments can jam the face, and delay that by over 100 K."}, {"member": "Mo(PhMe)2", "note": "None up to 923 K in RPBE. Perhaps lower in rev-vdW-DF2, r²SCAN+rVV10 and optB88-vdW. The precursor's carbon has no sink in the model's main runs, so any that stays shuts the face, and limits the growth by assumption. A lack of deposition by the precursor alone, or a window's upper end, is therefore no sign that it's stable. In the other limit, if its carbon can also become graphite with no barrier, which may be too easy, the precursor alone first goes on depositing at 100 °C in rev-vdW-DF2. Only bare C atoms and chains become graphite, so any other fragments can jam the face, and delay that by over 100 K."}, {"member": "Mo(acac)3", "note": "Perhaps lower in RPBE. With shared crowding, 373 K. As the precursor lands, a ligand already lets go of much of its hold on the metal, so its binding includes that, and its first barriers aren't those of the whole molecule. Whether a search finds such a form is partly chance, and can make similar precursors' binding differ by over 2 eV. The precursor's carbon has no sink in the model's main runs, so any that stays shuts the face, and limits the growth by assumption. A lack of deposition by the precursor alone, or a window's upper end, is therefore no sign that it's stable. In the other limit, if its carbon can also become graphite with no barrier, which may be too easy, the precursor alone first goes on depositing at 625 °C in rev-vdW-DF2. Only bare C atoms and chains become graphite, so any other fragments can jam the face, and delay that by over 100 K.", "rev-vdW-DF2": 348.0, "r²SCAN+rVV10": 423.0, "optB88-vdW": 348.0}, {"member": "MoCp(CO)2(NO)", "note": "With shared crowding, 698 K. The precursor's carbon has no sink in the model's main runs, so any that stays shuts the face, and limits the growth by assumption. A lack of deposition by the precursor alone, or a window's upper end, is therefore no sign that it's stable. In the other limit, if its carbon can also become graphite with no barrier, which may be too easy, the precursor alone first goes on depositing at 575 °C in rev-vdW-DF2. Only bare C atoms and chains become graphite, so any other fragments can jam the face, and delay that by over 100 K.", "rev-vdW-DF2": 673.0, "r²SCAN+rVV10": 723.0, "optB88-vdW": 698.0, "RPBE": 648.0}, {"member": "MoCp2Cl2", "note": "Perhaps lower in rev-vdW-DF2, r²SCAN+rVV10, optB88-vdW and RPBE. As the precursor lands, a ligand already lets go of much of its hold on the metal, so its binding includes that, and its first barriers aren't those of the whole molecule. Whether a search finds such a form is partly chance, and can make similar precursors' binding differ by over 2 eV. The precursor's carbon has no sink in the model's main runs, so any that stays shuts the face, and limits the growth by assumption. A lack of deposition by the precursor alone, or a window's upper end, is therefore no sign that it's stable. In the other limit, if its carbon can also become graphite with no barrier, which may be too easy, the precursor alone first goes on depositing at 400 °C in rev-vdW-DF2. Only bare C atoms and chains become graphite, so any other fragments can jam the face, and delay that by over 100 K."}, {"member": "MoH2(EtCp)2", "note": "Perhaps lower in rev-vdW-DF2, r²SCAN+rVV10, optB88-vdW and RPBE. As the precursor lands, a ligand already lets go of much of its hold on the metal, so its binding includes that, and its first barriers aren't those of the whole molecule. Whether a search finds such a form is partly chance, and can make similar precursors' binding differ by over 2 eV. The precursor's carbon has no sink in the model's main runs, so any that stays shuts the face, and limits the growth by assumption. A lack of deposition by the precursor alone, or a window's upper end, is therefore no sign that it's stable. In the other limit, if its carbon can also become graphite with no barrier, which may be too easy, the precursor alone first goes on depositing at 200 °C in rev-vdW-DF2. Only bare C atoms and chains become graphite, so any other fragments can jam the face, and delay that by over 100 K."}, {"member": "MoH2Cp2", "note": "Perhaps lower in rev-vdW-DF2, r²SCAN+rVV10, optB88-vdW and RPBE. As the precursor lands, a ligand already lets go of much of its hold on the metal, so its binding includes that, and its first barriers aren't those of the whole molecule. Whether a search finds such a form is partly chance, and can make similar precursors' binding differ by over 2 eV. The precursor's carbon has no sink in the model's main runs, so any that stays shuts the face, and limits the growth by assumption. A lack of deposition by the precursor alone, or a window's upper end, is therefore no sign that it's stable. In the other limit, if its carbon can also become graphite with no barrier, which may be too easy, the precursor alone first goes on depositing at 75 °C in rev-vdW-DF2. Only bare C atoms and chains become graphite, so any other fragments can jam the face, and delay that by over 100 K."}, {"member": "MoHCp(CO)3", "note": "With shared crowding, 473 K. The precursor's carbon has no sink in the model's main runs, so any that stays shuts the face, and limits the growth by assumption. A lack of deposition by the precursor alone, or a window's upper end, is therefore no sign that it's stable. In the other limit, if its carbon can also become graphite with no barrier, which may be too easy, the precursor alone first goes on depositing at 250 °C in rev-vdW-DF2. Only bare C atoms and chains become graphite, so any other fragments can jam the face, and delay that by over 100 K.", "rev-vdW-DF2": 523.0, "r²SCAN+rVV10": 548.0, "optB88-vdW": 498.0, "RPBE": 448.0}, {"member": "MoO2(acac)2", "note": "Perhaps lower in rev-vdW-DF2, r²SCAN+rVV10, optB88-vdW and RPBE. The precursor's carbon has no sink in the model's main runs, so any that stays shuts the face, and limits the growth by assumption. A lack of deposition by the precursor alone, or a window's upper end, is therefore no sign that it's stable. In the other limit, if its carbon can also become graphite with no barrier, which may be too easy, the precursor alone first goes on depositing at 625 °C in rev-vdW-DF2. Only bare C atoms and chains become graphite, so any other fragments can jam the face, and delay that by over 100 K."}]}, {"quantity": "the lowest temperature at which the precursor by itself goes on depositing if its carbon can also become graphite with no barrier, in K", "methods_and_checks": ["Our own mean-field simulations of thermal ALD on one face of the film, every 25 °C from 50 to 650 °C, with rate constants from plane-wave DFT: rev-vdW-DF2's structures and vibrations, and each functional's single points. Doses are 10 Pa of the precursor for 2 s and 100 Pa of each co-reactant for 10 s. optB88-vdW is close kin to rev-vdW-DF2, and RPBE has no dispersion, which can give a molecule a false barrier to landing. The model has only the film's own surface and buries free carbon only where a quantity says so, so it can miss the decomposition that ends a real window. It assumes that by-products never return, so that an uphill cycle can run, that a dose of Si or B limits itself, and that just one layer of a compound film can react in a cycle, and mixes freely. It also assumes that H and a co-reactant's own species don't crowd the precursor's, though in DFT's layers they do. Many windows rest on that, so a note gives rev-vdW-DF2's value with shared crowding where it differs. Each cycle has its own list of steps, whose choice can change a carbon-bearing precursor's growth hundreds of times, and decide whether there is any. A full layer can jam, since a step's products need their whole size in it, which can give a false lack of growth. Growth can be very sensitive to those sizes: making one residue 7% smaller cut one cycle's a hundredfold, and giving fragments that differ only in H their own sizes, in place of one, moved some onsets by over 200 K, in several functionals alike. Growth counts as the film's where it's near its composition, the precursor doesn't go on depositing with its residues, and no one foreign solid stays favoured, with over one atom a nm² of its foreign elements on the face, through all the doses (in unlimited growth, the precursor's) of the last cycle, or of most of the last ones where they swing. One usually is after some dose, so a real film may be impure. Growth doesn't count as self-limited where a longer dose of the precursor, or of a co-reactant with Al or Zn, was found to raise the deposit steeply, to several layers. All four functionals put every checked deposition from a halide, a carbonyl or RuO4 too far uphill, by about half of its enthalpy's mean size, so a lack of growth, or etching, may be false even where they agree. This model missed our pass mark against published processes (70% of each outcome right, and temperatures within 50 K, better than guessing their median and 75% in order). So did an earlier version, whose cases guided its changes. It ran at its own doses, on flat faces, and is fitted to no case, but wasn't built blind to any. Growth counted, self-limited or not, at any temperature that the paper tried, unless one foreign solid stayed favoured. The figures are rev-vdW-DF2's. Its new cases are too few for a pass. Of 6 processes that grew the metal, it grew it in 3, but all of those are just old cases with one more dose. In 6 that grew an oxide or a nitride, it grew no metal, but nothing else either. For 7 precursors, its temperatures of decomposition were a mean 219 K from the published ones (42% of the absolute temperature; +162 K with its sign), or 120 K (23%; +40 K) if their carbon can become graphite, against 85 K for guessing their median. Many of the published ones are only upper bounds, and one is disputed. On the old cases, which are no test of the changes, it grew the metal in 19 of the 24 that did (RPBE in 4, and rev-vdW-DF2 in 2 if every adsorbate crowds every other), and wrongly in 3 of the 11 that didn't. It was off by 78 K (16%; +58 K) in 18 lowest reported temperatures of growth, against 47 K for guessing, and by 267 K (50%; +255 K) in 8 of decomposition, or 126 K (24%; +37 K) with graphite, against 86 K. Temperatures outside 50 to 650 °C count as those ends, and without graphite 9 of the 15 precursors didn't decompose below 650 °C. Most of the processes that grew the metal burn the ligands of Ru, Rh or Ir, and none confirms the model's growth from a chloride, or of a silicide or an aluminide. The model also missed our pass mark on published processes for Co, Cu, Ni, Pt, W and four nitrides, with no silicide or aluminide among them. They were listed beforehand, but the model was then changed after runs on closely related cycles, and a few weren't calculated. In rev-vdW-DF2 it grew the metal in 13 of 15 that did (7 if every adsorbate crowds every other, and 4 in RPBE), though two of those were only a Cu precursor's own decomposition. The count stayed at 13 until more of nitrogen's steps were added, which made it 14, but that came after these results had been seen, so the gain is no test. It grew the metal in just 2 of 12 more that had been set aside as poorer tests. It grew a conducting nitride in 2 of 10 that did, and only from 450 °C. Of 28 that gave an oxide, another nitride or nothing, it wrongly grew the conductor in 11 (4 with that crowding), and nothing in 14. With O₂ or O₃ as the only co-reactant, all 12 processes of Co, Cu, Ni and W really gave oxides, but it gave the metal in 7. It was off by a mean 122 K (23% of the absolute temperature; +89 K with its sign) in 11 lowest reported temperatures of growth, most of all on the nitrides, against 79 K for guessing their median. In 11 temperatures of decomposition, many only bounds and none on Cu or Ni, it was off by 264 K (51%; +264 K), or 135 K (26%; +84 K) with graphite, against 66 K. Those figures count as 650 °C the 2 that didn't grow below that, and the 7 that didn't decompose (1 with graphite)."], "members": [{"member": "Mo((CH3)3CN)2(N(CH3)2)2", "note": "No temperature can be given in RPBE. The precursor's carbon has no sink in the model's main runs, so any that stays shuts the face, and limits the growth by assumption. A lack of deposition by the precursor alone, or a window's upper end, is therefore no sign that it's stable. In the other limit, if its carbon can also become graphite with no barrier, which may be too easy, the precursor alone first goes on depositing at 550 °C in rev-vdW-DF2. Only bare C atoms and chains become graphite, so any other fragments can jam the face, and delay that by over 100 K. Near or below the simulated amounts of C*, DFT's layers rebuild the face or react, so their saturation is unsure, and a real face may go on reacting.", "rev-vdW-DF2": 823.0, "r²SCAN+rVV10": 873.0, "optB88-vdW": 823.0}, {"member": "Mo((CH3)3CN)2Cl2", "note": "No temperature can be given in RPBE. With shared crowding, none. The precursor's carbon has no sink in the model's main runs, so any that stays shuts the face, and limits the growth by assumption. A lack of deposition by the precursor alone, or a window's upper end, is therefore no sign that it's stable. In the other limit, if its carbon can also become graphite with no barrier, which may be too easy, the precursor alone first goes on depositing at 625 °C in rev-vdW-DF2. Only bare C atoms and chains become graphite, so any other fragments can jam the face, and delay that by over 100 K.", "rev-vdW-DF2": 898.0, "r²SCAN+rVV10": 873.0, "optB88-vdW": 898.0}, {"member": "Mo(C6H6)(CO)3", "note": "The precursor's carbon has no sink in the model's main runs, so any that stays shuts the face, and limits the growth by assumption. A lack of deposition by the precursor alone, or a window's upper end, is therefore no sign that it's stable. In the other limit, if its carbon can also become graphite with no barrier, which may be too easy, the precursor alone first goes on depositing at 225 °C in rev-vdW-DF2. Only bare C atoms and chains become graphite, so any other fragments can jam the face, and delay that by over 100 K.", "rev-vdW-DF2": 498.0, "r²SCAN+rVV10": 523.0, "optB88-vdW": 498.0, "RPBE": 373.0}, {"member": "Mo(C6H6)2", "note": "Perhaps lower in RPBE. The precursor's carbon has no sink in the model's main runs, so any that stays shuts the face, and limits the growth by assumption. A lack of deposition by the precursor alone, or a window's upper end, is therefore no sign that it's stable. In the other limit, if its carbon can also become graphite with no barrier, which may be too easy, the precursor alone first goes on depositing at 150 °C in rev-vdW-DF2. Only bare C atoms and chains become graphite, so any other fragments can jam the face, and delay that by over 100 K.", "rev-vdW-DF2": 423.0, "r²SCAN+rVV10": 423.0, "optB88-vdW": 423.0}, {"member": "Mo(CH2CHCH2)4", "note": "As the precursor lands, a ligand already lets go of much of its hold on the metal, so its binding includes that, and its first barriers aren't those of the whole molecule. Whether a search finds such a form is partly chance, and can make similar precursors' binding differ by over 2 eV. The precursor's carbon has no sink in the model's main runs, so any that stays shuts the face, and limits the growth by assumption. A lack of deposition by the precursor alone, or a window's upper end, is therefore no sign that it's stable. In the other limit, if its carbon can also become graphite with no barrier, which may be too easy, the precursor alone first goes on depositing at 225 °C in rev-vdW-DF2. Only bare C atoms and chains become graphite, so any other fragments can jam the face, and delay that by over 100 K.", "rev-vdW-DF2": 498.0, "r²SCAN+rVV10": 523.0, "optB88-vdW": 448.0, "RPBE": 448.0}, {"member": "Mo(CH2CHCH2)Cp(CO)2", "note": "With shared crowding, 748 K. As the precursor lands, a ligand already lets go of much of its hold on the metal, so its binding includes that, and its first barriers aren't those of the whole molecule. Whether a search finds such a form is partly chance, and can make similar precursors' binding differ by over 2 eV. The precursor's carbon has no sink in the model's main runs, so any that stays shuts the face, and limits the growth by assumption. A lack of deposition by the precursor alone, or a window's upper end, is therefore no sign that it's stable. In the other limit, if its carbon can also become graphite with no barrier, which may be too easy, the precursor alone first goes on depositing at 525 °C in rev-vdW-DF2. Only bare C atoms and chains become graphite, so any other fragments can jam the face, and delay that by over 100 K.", "rev-vdW-DF2": 798.0, "r²SCAN+rVV10": 873.0, "optB88-vdW": 823.0}, {"member": "Mo(CH2CHCHCH2)3", "note": "As the precursor lands, a ligand already lets go of much of its hold on the metal, so its binding includes that, and its first barriers aren't those of the whole molecule. Whether a search finds such a form is partly chance, and can make similar precursors' binding differ by over 2 eV. The precursor's carbon has no sink in the model's main runs, so any that stays shuts the face, and limits the growth by assumption. A lack of deposition by the precursor alone, or a window's upper end, is therefore no sign that it's stable. In the other limit, if its carbon can also become graphite with no barrier, which may be too easy, the precursor alone first goes on depositing at 125 °C in rev-vdW-DF2. Only bare C atoms and chains become graphite, so any other fragments can jam the face, and delay that by over 100 K.", "rev-vdW-DF2": 398.0, "r²SCAN+rVV10": 423.0, "optB88-vdW": 348.0, "RPBE": 348.0}, {"member": "Mo(CO)6", "note": "Perhaps lower in RPBE. The precursor's carbon has no sink in the model's main runs, so any that stays shuts the face, and limits the growth by assumption. A lack of deposition by the precursor alone, or a window's upper end, is therefore no sign that it's stable. In the other limit, if its carbon can also become graphite with no barrier, which may be too easy, the precursor alone first goes on depositing at 125 °C in rev-vdW-DF2. Only bare C atoms and chains become graphite, so any other fragments can jam the face, and delay that by over 100 K. Near or below the simulated amounts of O*, DFT's layers rebuild the face or react, so their saturation is unsure, and a real face may go on reacting.", "rev-vdW-DF2": 398.0, "r²SCAN+rVV10": 423.0, "optB88-vdW": 398.0}, {"member": "Mo(N(CH3)2)4", "note": "No temperature can be given in RPBE. The precursor's carbon has no sink in the model's main runs, so any that stays shuts the face, and limits the growth by assumption. A lack of deposition by the precursor alone, or a window's upper end, is therefore no sign that it's stable. In the other limit, if its carbon can also become graphite with no barrier, which may be too easy, the precursor alone first goes on depositing at 525 °C in rev-vdW-DF2. Only bare C atoms and chains become graphite, so any other fragments can jam the face, and delay that by over 100 K. Near or below the simulated amounts of C*, DFT's layers rebuild the face or react, so their saturation is unsure, and a real face may go on reacting.", "rev-vdW-DF2": 798.0, "r²SCAN+rVV10": 848.0, "optB88-vdW": 798.0}, {"member": "Mo(PhEt)2", "note": "No temperature can be given in RPBE. The precursor's carbon has no sink in the model's main runs, so any that stays shuts the face, and limits the growth by assumption. A lack of deposition by the precursor alone, or a window's upper end, is therefore no sign that it's stable. In the other limit, if its carbon can also become graphite with no barrier, which may be too easy, the precursor alone first goes on depositing at 200 °C in rev-vdW-DF2. Only bare C atoms and chains become graphite, so any other fragments can jam the face, and delay that by over 100 K.", "rev-vdW-DF2": 473.0, "r²SCAN+rVV10": 523.0, "optB88-vdW": 473.0}, {"member": "Mo(PhMe)2", "note": "No temperature can be given in RPBE. The precursor's carbon has no sink in the model's main runs, so any that stays shuts the face, and limits the growth by assumption. A lack of deposition by the precursor alone, or a window's upper end, is therefore no sign that it's stable. In the other limit, if its carbon can also become graphite with no barrier, which may be too easy, the precursor alone first goes on depositing at 100 °C in rev-vdW-DF2. Only bare C atoms and chains become graphite, so any other fragments can jam the face, and delay that by over 100 K.", "rev-vdW-DF2": 373.0, "r²SCAN+rVV10": 373.0, "optB88-vdW": 373.0}, {"member": "Mo(acac)3", "note": "No temperature can be given in r²SCAN+rVV10 and RPBE. As the precursor lands, a ligand already lets go of much of its hold on the metal, so its binding includes that, and its first barriers aren't those of the whole molecule. Whether a search finds such a form is partly chance, and can make similar precursors' binding differ by over 2 eV. The precursor's carbon has no sink in the model's main runs, so any that stays shuts the face, and limits the growth by assumption. A lack of deposition by the precursor alone, or a window's upper end, is therefore no sign that it's stable. In the other limit, if its carbon can also become graphite with no barrier, which may be too easy, the precursor alone first goes on depositing at 625 °C in rev-vdW-DF2. Only bare C atoms and chains become graphite, so any other fragments can jam the face, and delay that by over 100 K.", "rev-vdW-DF2": 898.0, "optB88-vdW": 898.0}, {"member": "MoCp(CO)2(NO)", "note": "The precursor's carbon has no sink in the model's main runs, so any that stays shuts the face, and limits the growth by assumption. A lack of deposition by the precursor alone, or a window's upper end, is therefore no sign that it's stable. In the other limit, if its carbon can also become graphite with no barrier, which may be too easy, the precursor alone first goes on depositing at 575 °C in rev-vdW-DF2. Only bare C atoms and chains become graphite, so any other fragments can jam the face, and delay that by over 100 K.", "rev-vdW-DF2": 848.0, "r²SCAN+rVV10": 923.0, "optB88-vdW": 823.0, "RPBE": 873.0}, {"member": "MoCp2Cl2", "note": "As the precursor lands, a ligand already lets go of much of its hold on the metal, so its binding includes that, and its first barriers aren't those of the whole molecule. Whether a search finds such a form is partly chance, and can make similar precursors' binding differ by over 2 eV. The precursor's carbon has no sink in the model's main runs, so any that stays shuts the face, and limits the growth by assumption. A lack of deposition by the precursor alone, or a window's upper end, is therefore no sign that it's stable. In the other limit, if its carbon can also become graphite with no barrier, which may be too easy, the precursor alone first goes on depositing at 400 °C in rev-vdW-DF2. Only bare C atoms and chains become graphite, so any other fragments can jam the face, and delay that by over 100 K.", "rev-vdW-DF2": 673.0, "r²SCAN+rVV10": 548.0, "optB88-vdW": 673.0, "RPBE": 698.0}, {"member": "MoH2(EtCp)2", "note": "As the precursor lands, a ligand already lets go of much of its hold on the metal, so its binding includes that, and its first barriers aren't those of the whole molecule. Whether a search finds such a form is partly chance, and can make similar precursors' binding differ by over 2 eV. The precursor's carbon has no sink in the model's main runs, so any that stays shuts the face, and limits the growth by assumption. A lack of deposition by the precursor alone, or a window's upper end, is therefore no sign that it's stable. In the other limit, if its carbon can also become graphite with no barrier, which may be too easy, the precursor alone first goes on depositing at 200 °C in rev-vdW-DF2. Only bare C atoms and chains become graphite, so any other fragments can jam the face, and delay that by over 100 K.", "rev-vdW-DF2": 473.0, "r²SCAN+rVV10": 498.0, "optB88-vdW": 473.0, "RPBE": 423.0}, {"member": "MoH2Cp2", "note": "With shared crowding, 473 K. As the precursor lands, a ligand already lets go of much of its hold on the metal, so its binding includes that, and its first barriers aren't those of the whole molecule. Whether a search finds such a form is partly chance, and can make similar precursors' binding differ by over 2 eV. The precursor's carbon has no sink in the model's main runs, so any that stays shuts the face, and limits the growth by assumption. A lack of deposition by the precursor alone, or a window's upper end, is therefore no sign that it's stable. In the other limit, if its carbon can also become graphite with no barrier, which may be too easy, the precursor alone first goes on depositing at 75 °C in rev-vdW-DF2. Only bare C atoms and chains become graphite, so any other fragments can jam the face, and delay that by over 100 K.", "rev-vdW-DF2": 348.0, "r²SCAN+rVV10": 373.0, "optB88-vdW": 448.0, "RPBE": 373.0}, {"member": "MoHCp(CO)3", "note": "With shared crowding, 473 K. The precursor's carbon has no sink in the model's main runs, so any that stays shuts the face, and limits the growth by assumption. A lack of deposition by the precursor alone, or a window's upper end, is therefore no sign that it's stable. In the other limit, if its carbon can also become graphite with no barrier, which may be too easy, the precursor alone first goes on depositing at 250 °C in rev-vdW-DF2. Only bare C atoms and chains become graphite, so any other fragments can jam the face, and delay that by over 100 K.", "rev-vdW-DF2": 523.0, "r²SCAN+rVV10": 548.0, "optB88-vdW": 498.0, "RPBE": 423.0}, {"member": "MoO2(acac)2", "note": "No temperature can be given in r²SCAN+rVV10 and RPBE. The precursor's carbon has no sink in the model's main runs, so any that stays shuts the face, and limits the growth by assumption. A lack of deposition by the precursor alone, or a window's upper end, is therefore no sign that it's stable. In the other limit, if its carbon can also become graphite with no barrier, which may be too easy, the precursor alone first goes on depositing at 625 °C in rev-vdW-DF2. Only bare C atoms and chains become graphite, so any other fragments can jam the face, and delay that by over 100 K.", "rev-vdW-DF2": 898.0, "optB88-vdW": 898.0}]}, {"quantity": "the width of the film's window of self-limited growth up to 400 °C, in K (25 for each temperature in it)", "methods_and_checks": ["Our own mean-field simulations of thermal ALD on one face of the film, every 25 °C from 50 to 650 °C, with rate constants from plane-wave DFT: rev-vdW-DF2's structures and vibrations, and each functional's single points. Doses are 10 Pa of the precursor for 2 s and 100 Pa of each co-reactant for 10 s. optB88-vdW is close kin to rev-vdW-DF2, and RPBE has no dispersion, which can give a molecule a false barrier to landing. The model has only the film's own surface and buries free carbon only where a quantity says so, so it can miss the decomposition that ends a real window. It assumes that by-products never return, so that an uphill cycle can run, that a dose of Si or B limits itself, and that just one layer of a compound film can react in a cycle, and mixes freely. It also assumes that H and a co-reactant's own species don't crowd the precursor's, though in DFT's layers they do. Many windows rest on that, so a note gives rev-vdW-DF2's value with shared crowding where it differs. Each cycle has its own list of steps, whose choice can change a carbon-bearing precursor's growth hundreds of times, and decide whether there is any. A full layer can jam, since a step's products need their whole size in it, which can give a false lack of growth. Growth can be very sensitive to those sizes: making one residue 7% smaller cut one cycle's a hundredfold, and giving fragments that differ only in H their own sizes, in place of one, moved some onsets by over 200 K, in several functionals alike. Growth counts as the film's where it's near its composition, the precursor doesn't go on depositing with its residues, and no one foreign solid stays favoured, with over one atom a nm² of its foreign elements on the face, through all the doses (in unlimited growth, the precursor's) of the last cycle, or of most of the last ones where they swing. One usually is after some dose, so a real film may be impure. Growth doesn't count as self-limited where a longer dose of the precursor, or of a co-reactant with Al or Zn, was found to raise the deposit steeply, to several layers. All four functionals put every checked deposition from a halide, a carbonyl or RuO4 too far uphill, by about half of its enthalpy's mean size, so a lack of growth, or etching, may be false even where they agree. This model missed our pass mark against published processes (70% of each outcome right, and temperatures within 50 K, better than guessing their median and 75% in order). So did an earlier version, whose cases guided its changes. It ran at its own doses, on flat faces, and is fitted to no case, but wasn't built blind to any. Growth counted, self-limited or not, at any temperature that the paper tried, unless one foreign solid stayed favoured. The figures are rev-vdW-DF2's. Its new cases are too few for a pass. Of 6 processes that grew the metal, it grew it in 3, but all of those are just old cases with one more dose. In 6 that grew an oxide or a nitride, it grew no metal, but nothing else either. For 7 precursors, its temperatures of decomposition were a mean 219 K from the published ones (42% of the absolute temperature; +162 K with its sign), or 120 K (23%; +40 K) if their carbon can become graphite, against 85 K for guessing their median. Many of the published ones are only upper bounds, and one is disputed. On the old cases, which are no test of the changes, it grew the metal in 19 of the 24 that did (RPBE in 4, and rev-vdW-DF2 in 2 if every adsorbate crowds every other), and wrongly in 3 of the 11 that didn't. It was off by 78 K (16%; +58 K) in 18 lowest reported temperatures of growth, against 47 K for guessing, and by 267 K (50%; +255 K) in 8 of decomposition, or 126 K (24%; +37 K) with graphite, against 86 K. Temperatures outside 50 to 650 °C count as those ends, and without graphite 9 of the 15 precursors didn't decompose below 650 °C. Most of the processes that grew the metal burn the ligands of Ru, Rh or Ir, and none confirms the model's growth from a chloride, or of a silicide or an aluminide. The model also missed our pass mark on published processes for Co, Cu, Ni, Pt, W and four nitrides, with no silicide or aluminide among them. They were listed beforehand, but the model was then changed after runs on closely related cycles, and a few weren't calculated. In rev-vdW-DF2 it grew the metal in 13 of 15 that did (7 if every adsorbate crowds every other, and 4 in RPBE), though two of those were only a Cu precursor's own decomposition. The count stayed at 13 until more of nitrogen's steps were added, which made it 14, but that came after these results had been seen, so the gain is no test. It grew the metal in just 2 of 12 more that had been set aside as poorer tests. It grew a conducting nitride in 2 of 10 that did, and only from 450 °C. Of 28 that gave an oxide, another nitride or nothing, it wrongly grew the conductor in 11 (4 with that crowding), and nothing in 14. With O₂ or O₃ as the only co-reactant, all 12 processes of Co, Cu, Ni and W really gave oxides, but it gave the metal in 7. It was off by a mean 122 K (23% of the absolute temperature; +89 K with its sign) in 11 lowest reported temperatures of growth, most of all on the nitrides, against 79 K for guessing their median. In 11 temperatures of decomposition, many only bounds and none on Cu or Ni, it was off by 264 K (51%; +264 K), or 135 K (26%; +84 K) with graphite, against 66 K. Those figures count as 650 °C the 2 that didn't grow below that, and the 7 that didn't decompose (1 with graphite)."], "members": [{"member": "Mo((CH3)3CN)2(N(CH3)2)2", "note": "The precursor's carbon has no sink in the model's main runs, so any that stays shuts the face, and limits the growth by assumption. A lack of deposition by the precursor alone, or a window's upper end, is therefore no sign that it's stable. In the other limit, if its carbon can also become graphite with no barrier, which may be too easy, the precursor alone first goes on depositing at 550 °C in rev-vdW-DF2. Only bare C atoms and chains become graphite, so any other fragments can jam the face, and delay that by over 100 K. Near or below the simulated amounts of C*, DFT's layers rebuild the face or react, so their saturation is unsure, and a real face may go on reacting.", "rev-vdW-DF2": 0.0, "r²SCAN+rVV10": 0.0, "optB88-vdW": 0.0, "RPBE": 0.0}, {"member": "Mo((CH3)3CN)2Cl2", "note": "The precursor's carbon has no sink in the model's main runs, so any that stays shuts the face, and limits the growth by assumption. A lack of deposition by the precursor alone, or a window's upper end, is therefore no sign that it's stable. In the other limit, if its carbon can also become graphite with no barrier, which may be too easy, the precursor alone first goes on depositing at 625 °C in rev-vdW-DF2. Only bare C atoms and chains become graphite, so any other fragments can jam the face, and delay that by over 100 K.", "rev-vdW-DF2": 0.0, "r²SCAN+rVV10": 0.0, "optB88-vdW": 0.0, "RPBE": 0.0}, {"member": "Mo(C6H6)(CO)3", "note": "The precursor's carbon has no sink in the model's main runs, so any that stays shuts the face, and limits the growth by assumption. A lack of deposition by the precursor alone, or a window's upper end, is therefore no sign that it's stable. In the other limit, if its carbon can also become graphite with no barrier, which may be too easy, the precursor alone first goes on depositing at 225 °C in rev-vdW-DF2. Only bare C atoms and chains become graphite, so any other fragments can jam the face, and delay that by over 100 K. Growth counts as self-limited at 650 °C in optB88-vdW; 200 to 325 and 425 to 650 °C in RPBE, though it's unlimited at a lower temperature. Only thresholds tell the two apart, so it may still rise in step with the dose.", "rev-vdW-DF2": 0.0, "r²SCAN+rVV10": 0.0, "optB88-vdW": 0.0, "RPBE": 0.0}, {"member": "Mo(C6H6)2", "note": "The precursor's carbon has no sink in the model's main runs, so any that stays shuts the face, and limits the growth by assumption. A lack of deposition by the precursor alone, or a window's upper end, is therefore no sign that it's stable. In the other limit, if its carbon can also become graphite with no barrier, which may be too easy, the precursor alone first goes on depositing at 150 °C in rev-vdW-DF2. Only bare C atoms and chains become graphite, so any other fragments can jam the face, and delay that by over 100 K. ", "rev-vdW-DF2": 0.0, "r²SCAN+rVV10": 0.0, "optB88-vdW": 0.0, "RPBE": 0.0}, {"member": "Mo(CH2CHCH2)4", "note": "As the precursor lands, a ligand already lets go of much of its hold on the metal, so its binding includes that, and its first barriers aren't those of the whole molecule. Whether a search finds such a form is partly chance, and can make similar precursors' binding differ by over 2 eV. The precursor's carbon has no sink in the model's main runs, so any that stays shuts the face, and limits the growth by assumption. A lack of deposition by the precursor alone, or a window's upper end, is therefore no sign that it's stable. In the other limit, if its carbon can also become graphite with no barrier, which may be too easy, the precursor alone first goes on depositing at 225 °C in rev-vdW-DF2. Only bare C atoms and chains become graphite, so any other fragments can jam the face, and delay that by over 100 K.", "rev-vdW-DF2": 0.0, "r²SCAN+rVV10": 0.0, "optB88-vdW": 0.0, "RPBE": 0.0}, {"member": "Mo(CH2CHCH2)Cp(CO)2", "note": "As the precursor lands, a ligand already lets go of much of its hold on the metal, so its binding includes that, and its first barriers aren't those of the whole molecule. Whether a search finds such a form is partly chance, and can make similar precursors' binding differ by over 2 eV. The precursor's carbon has no sink in the model's main runs, so any that stays shuts the face, and limits the growth by assumption. A lack of deposition by the precursor alone, or a window's upper end, is therefore no sign that it's stable. In the other limit, if its carbon can also become graphite with no barrier, which may be too easy, the precursor alone first goes on depositing at 525 °C in rev-vdW-DF2. Only bare C atoms and chains become graphite, so any other fragments can jam the face, and delay that by over 100 K.", "rev-vdW-DF2": 0.0, "r²SCAN+rVV10": 0.0, "optB88-vdW": 0.0, "RPBE": 0.0}, {"member": "Mo(CH2CHCHCH2)3", "note": "As the precursor lands, a ligand already lets go of much of its hold on the metal, so its binding includes that, and its first barriers aren't those of the whole molecule. Whether a search finds such a form is partly chance, and can make similar precursors' binding differ by over 2 eV. The precursor's carbon has no sink in the model's main runs, so any that stays shuts the face, and limits the growth by assumption. A lack of deposition by the precursor alone, or a window's upper end, is therefore no sign that it's stable. In the other limit, if its carbon can also become graphite with no barrier, which may be too easy, the precursor alone first goes on depositing at 125 °C in rev-vdW-DF2. Only bare C atoms and chains become graphite, so any other fragments can jam the face, and delay that by over 100 K.", "rev-vdW-DF2": 0.0, "r²SCAN+rVV10": 0.0, "optB88-vdW": 0.0, "RPBE": 0.0}, {"member": "Mo(CO)6", "note": "The precursor's carbon has no sink in the model's main runs, so any that stays shuts the face, and limits the growth by assumption. A lack of deposition by the precursor alone, or a window's upper end, is therefore no sign that it's stable. In the other limit, if its carbon can also become graphite with no barrier, which may be too easy, the precursor alone first goes on depositing at 125 °C in rev-vdW-DF2. Only bare C atoms and chains become graphite, so any other fragments can jam the face, and delay that by over 100 K. Near or below the simulated amounts of O*, DFT's layers rebuild the face or react, so their saturation is unsure, and a real face may go on reacting.", "rev-vdW-DF2": 0.0, "r²SCAN+rVV10": 0.0, "optB88-vdW": 0.0, "RPBE": 0.0}, {"member": "Mo(N(CH3)2)4", "note": "The precursor's carbon has no sink in the model's main runs, so any that stays shuts the face, and limits the growth by assumption. A lack of deposition by the precursor alone, or a window's upper end, is therefore no sign that it's stable. In the other limit, if its carbon can also become graphite with no barrier, which may be too easy, the precursor alone first goes on depositing at 525 °C in rev-vdW-DF2. Only bare C atoms and chains become graphite, so any other fragments can jam the face, and delay that by over 100 K. Near or below the simulated amounts of C*, DFT's layers rebuild the face or react, so their saturation is unsure, and a real face may go on reacting.", "rev-vdW-DF2": 0.0, "r²SCAN+rVV10": 0.0, "optB88-vdW": 0.0, "RPBE": 0.0}, {"member": "Mo(PF3)6", "rev-vdW-DF2": 0.0, "r²SCAN+rVV10": 0.0, "optB88-vdW": 0.0, "RPBE": 0.0}, {"member": "Mo(PhEt)2", "note": "The precursor's carbon has no sink in the model's main runs, so any that stays shuts the face, and limits the growth by assumption. A lack of deposition by the precursor alone, or a window's upper end, is therefore no sign that it's stable. In the other limit, if its carbon can also become graphite with no barrier, which may be too easy, the precursor alone first goes on depositing at 200 °C in rev-vdW-DF2. Only bare C atoms and chains become graphite, so any other fragments can jam the face, and delay that by over 100 K.", "rev-vdW-DF2": 0.0, "r²SCAN+rVV10": 0.0, "optB88-vdW": 0.0, "RPBE": 0.0}, {"member": "Mo(PhMe)2", "note": "The precursor's carbon has no sink in the model's main runs, so any that stays shuts the face, and limits the growth by assumption. A lack of deposition by the precursor alone, or a window's upper end, is therefore no sign that it's stable. In the other limit, if its carbon can also become graphite with no barrier, which may be too easy, the precursor alone first goes on depositing at 100 °C in rev-vdW-DF2. Only bare C atoms and chains become graphite, so any other fragments can jam the face, and delay that by over 100 K.", "rev-vdW-DF2": 0.0, "r²SCAN+rVV10": 0.0, "optB88-vdW": 0.0, "RPBE": 0.0}, {"member": "Mo(acac)3", "note": "As the precursor lands, a ligand already lets go of much of its hold on the metal, so its binding includes that, and its first barriers aren't those of the whole molecule. Whether a search finds such a form is partly chance, and can make similar precursors' binding differ by over 2 eV. The precursor's carbon has no sink in the model's main runs, so any that stays shuts the face, and limits the growth by assumption. A lack of deposition by the precursor alone, or a window's upper end, is therefore no sign that it's stable. In the other limit, if its carbon can also become graphite with no barrier, which may be too easy, the precursor alone first goes on depositing at 625 °C in rev-vdW-DF2. Only bare C atoms and chains become graphite, so any other fragments can jam the face, and delay that by over 100 K.", "rev-vdW-DF2": 0.0, "r²SCAN+rVV10": 0.0, "optB88-vdW": 0.0, "RPBE": 0.0}, {"member": "MoBr4", "note": "Up to 400 °C the film is etched as MoBr3 in only some functionals (375 to 400 °C in RPBE), so that may be their error. At 375 °C that gas's vapour pressure is about 1e-4 Pa in rev-vdW-DF2, 1e-6 Pa in r²SCAN+rVV10, 1e-5 Pa in optB88-vdW and 1e7 Pa in RPBE.", "rev-vdW-DF2": 0.0, "r²SCAN+rVV10": 0.0, "optB88-vdW": 0.0, "RPBE": 0.0}, {"member": "MoCl4", "note": "Up to 400 °C the film is etched as MoCl3 in only some functionals (375 to 400 °C in RPBE), so that may be their error. At 375 °C that gas's vapour pressure is about 1e-4 Pa in rev-vdW-DF2, 1e-5 Pa in r²SCAN+rVV10, 1e-5 Pa in optB88-vdW and 1e8 Pa in RPBE.", "rev-vdW-DF2": 0.0, "r²SCAN+rVV10": 0.0, "optB88-vdW": 0.0, "RPBE": 0.0}, {"member": "MoCl5", "note": "MoCl4 leaves as fast as its vapour pressure in the model allows at 50 °C in optB88-vdW. That rate is an upper bound, and the pressure can be several powers of ten off, so any etching, onset or end of growth there is unsure. Up to 400 °C the film is etched as MoCl4 in only some functionals (375 to 400 °C in RPBE), so that may be their error.", "rev-vdW-DF2": 0.0, "r²SCAN+rVV10": 0.0, "optB88-vdW": 0.0, "RPBE": 0.0}, {"member": "MoCp(CO)2(NO)", "note": "The precursor's carbon has no sink in the model's main runs, so any that stays shuts the face, and limits the growth by assumption. A lack of deposition by the precursor alone, or a window's upper end, is therefore no sign that it's stable. In the other limit, if its carbon can also become graphite with no barrier, which may be too easy, the precursor alone first goes on depositing at 575 °C in rev-vdW-DF2. Only bare C atoms and chains become graphite, so any other fragments can jam the face, and delay that by over 100 K.", "rev-vdW-DF2": 0.0, "r²SCAN+rVV10": 0.0, "optB88-vdW": 0.0, "RPBE": 0.0}, {"member": "MoCp2Cl2", "note": "As the precursor lands, a ligand already lets go of much of its hold on the metal, so its binding includes that, and its first barriers aren't those of the whole molecule. Whether a search finds such a form is partly chance, and can make similar precursors' binding differ by over 2 eV. The precursor's carbon has no sink in the model's main runs, so any that stays shuts the face, and limits the growth by assumption. A lack of deposition by the precursor alone, or a window's upper end, is therefore no sign that it's stable. In the other limit, if its carbon can also become graphite with no barrier, which may be too easy, the precursor alone first goes on depositing at 400 °C in rev-vdW-DF2. Only bare C atoms and chains become graphite, so any other fragments can jam the face, and delay that by over 100 K.", "rev-vdW-DF2": 0.0, "r²SCAN+rVV10": 0.0, "optB88-vdW": 0.0, "RPBE": 0.0}, {"member": "MoF5", "note": "MoF4 leaves as fast as its vapour pressure in the model allows at 100 °C in rev-vdW-DF2; 175 to 225 °C in r²SCAN+rVV10; 150 to 175 °C in optB88-vdW. That rate is an upper bound, and the pressure can be several powers of ten off, so any etching, onset or end of growth there is unsure. Growth counts as self-limited at 525 to 650 °C in r²SCAN+rVV10; 500 to 650 °C in optB88-vdW, though it's unlimited at a lower temperature. Only thresholds tell the two apart, so it may still rise in step with the dose. Up to 400 °C the film is etched as MoF4 in only some functionals (325 to 400 °C in RPBE), so that may be their error.", "rev-vdW-DF2": 0.0, "r²SCAN+rVV10": 0.0, "optB88-vdW": 0.0, "RPBE": 0.0}, {"member": "MoF6", "note": "Up to 400 °C the film is etched as MoF4 in only some functionals (350 to 400 °C in RPBE), so that may be their error.", "rev-vdW-DF2": 0.0, "r²SCAN+rVV10": 0.0, "optB88-vdW": 0.0, "RPBE": 0.0}, {"member": "MoH2(EtCp)2", "note": "As the precursor lands, a ligand already lets go of much of its hold on the metal, so its binding includes that, and its first barriers aren't those of the whole molecule. Whether a search finds such a form is partly chance, and can make similar precursors' binding differ by over 2 eV. The precursor's carbon has no sink in the model's main runs, so any that stays shuts the face, and limits the growth by assumption. A lack of deposition by the precursor alone, or a window's upper end, is therefore no sign that it's stable. In the other limit, if its carbon can also become graphite with no barrier, which may be too easy, the precursor alone first goes on depositing at 200 °C in rev-vdW-DF2. Only bare C atoms and chains become graphite, so any other fragments can jam the face, and delay that by over 100 K. Growth counts as self-limited at 475 to 650 °C in RPBE, though it's unlimited at a lower temperature. Only thresholds tell the two apart, so it may still rise in step with the dose. ", "rev-vdW-DF2": 0.0, "r²SCAN+rVV10": 0.0, "optB88-vdW": 0.0, "RPBE": 0.0}, {"member": "MoH2Cp2", "note": "As the precursor lands, a ligand already lets go of much of its hold on the metal, so its binding includes that, and its first barriers aren't those of the whole molecule. Whether a search finds such a form is partly chance, and can make similar precursors' binding differ by over 2 eV. The precursor's carbon has no sink in the model's main runs, so any that stays shuts the face, and limits the growth by assumption. A lack of deposition by the precursor alone, or a window's upper end, is therefore no sign that it's stable. In the other limit, if its carbon can also become graphite with no barrier, which may be too easy, the precursor alone first goes on depositing at 75 °C in rev-vdW-DF2. Only bare C atoms and chains become graphite, so any other fragments can jam the face, and delay that by over 100 K.", "rev-vdW-DF2": 0.0, "r²SCAN+rVV10": 0.0, "optB88-vdW": 0.0, "RPBE": 0.0}, {"member": "MoHCp(CO)3", "note": "The precursor's carbon has no sink in the model's main runs, so any that stays shuts the face, and limits the growth by assumption. A lack of deposition by the precursor alone, or a window's upper end, is therefore no sign that it's stable. In the other limit, if its carbon can also become graphite with no barrier, which may be too easy, the precursor alone first goes on depositing at 250 °C in rev-vdW-DF2. Only bare C atoms and chains become graphite, so any other fragments can jam the face, and delay that by over 100 K.", "rev-vdW-DF2": 0.0, "r²SCAN+rVV10": 0.0, "optB88-vdW": 0.0, "RPBE": 0.0}, {"member": "MoI4", "note": "MoI3 leaves as fast as its vapour pressure in the model allows at 400 to 425 °C in rev-vdW-DF2; 425 to 525 °C in r²SCAN+rVV10; 425 to 450 °C in optB88-vdW. That rate is an upper bound, and the pressure can be several powers of ten off, so any etching, onset or end of growth there is unsure. In rev-vdW-DF2 MoI4's dose is over 10,000 times its vapour pressure at 50 to 75 °C, so it would probably just condense there. The model doesn't let it, so any growth there may be false.", "rev-vdW-DF2": 0.0, "r²SCAN+rVV10": 0.0, "optB88-vdW": 0.0, "RPBE": 0.0}, {"member": "MoO2(acac)2", "note": "The precursor's carbon has no sink in the model's main runs, so any that stays shuts the face, and limits the growth by assumption. A lack of deposition by the precursor alone, or a window's upper end, is therefore no sign that it's stable. In the other limit, if its carbon can also become graphite with no barrier, which may be too easy, the precursor alone first goes on depositing at 625 °C in rev-vdW-DF2. Only bare C atoms and chains become graphite, so any other fragments can jam the face, and delay that by over 100 K.", "rev-vdW-DF2": 0.0, "r²SCAN+rVV10": 0.0, "optB88-vdW": 0.0, "RPBE": 0.0}, {"member": "MoO2Br2", "note": "Near or below the simulated amounts of O*, DFT's layers rebuild the face or react, so their saturation is unsure, and a real face may go on reacting.", "rev-vdW-DF2": 0.0, "r²SCAN+rVV10": 0.0, "optB88-vdW": 0.0, "RPBE": 0.0}, {"member": "MoO2Cl2", "note": "Near or below the simulated amounts of O*, DFT's layers rebuild the face or react, so their saturation is unsure, and a real face may go on reacting.", "rev-vdW-DF2": 0.0, "r²SCAN+rVV10": 0.0, "optB88-vdW": 0.0, "RPBE": 0.0}, {"member": "MoO2F2", "note": "Near or below the simulated amounts of O*, DFT's layers rebuild the face or react, so their saturation is unsure, and a real face may go on reacting.", "rev-vdW-DF2": 0.0, "r²SCAN+rVV10": 0.0, "optB88-vdW": 0.0, "RPBE": 0.0}, {"member": "MoO2I2", "note": "In rev-vdW-DF2 MoO2I2's dose is over 10,000 times its vapour pressure at 50 to 75 °C, so it would probably just condense there. The model doesn't let it, so any growth there may be false. Near or below the simulated amounts of O*, DFT's layers rebuild the face or react, so their saturation is unsure, and a real face may go on reacting.", "rev-vdW-DF2": 0.0, "r²SCAN+rVV10": 0.0, "optB88-vdW": 0.0, "RPBE": 0.0}, {"member": "MoOCl3", "note": "MoCl3 or MoCl4 or MoOCl2 leaves as fast as its vapour pressure in the model allows at 50 to 150 and 350 to 375 °C in optB88-vdW. That rate is an upper bound, and the pressure can be several powers of ten off, so any etching, onset or end of growth there is unsure. Growth counts as self-limited at 575 to 625 °C in rev-vdW-DF2, though it's unlimited at a lower temperature. Only thresholds tell the two apart, so it may still rise in step with the dose. Up to 400 °C the film is etched as MoO2Cl2 in only some functionals (325 °C in RPBE), so that may be their error. Up to 400 °C the film is etched as MoCl4 in only some functionals (350 to 400 °C in RPBE), so that may be their error. Near or below the simulated amounts of O*, DFT's layers rebuild the face or react, so their saturation is unsure, and a real face may go on reacting.", "rev-vdW-DF2": 0.0, "r²SCAN+rVV10": 0.0, "optB88-vdW": 0.0, "RPBE": 0.0}, {"member": "MoOCl4", "note": "Near or below the simulated amounts of O*, DFT's layers rebuild the face or react, so their saturation is unsure, and a real face may go on reacting.", "rev-vdW-DF2": 0.0, "r²SCAN+rVV10": 0.0, "optB88-vdW": 0.0, "RPBE": 0.0}, {"member": "MoOF4", "note": "Up to 400 °C the film is etched as MoF4 in only some functionals (350 to 400 °C in RPBE), so that may be their error. Near or below the simulated amounts of O*, DFT's layers rebuild the face or react, so their saturation is unsure, and a real face may go on reacting.", "rev-vdW-DF2": 0.0, "r²SCAN+rVV10": 0.0, "optB88-vdW": 0.0, "RPBE": 0.0}], "agreement": {"margin": 25.0, "all methods but RPBE": {"on_each_member's_sign": {"agree": 0, "disagree": 0, "too_close_to_tell": 32}, "on_each_pair's_order": {"agree": 0, "disagree": 0, "too_close_to_tell": 496}}, "all methods": {"on_each_member's_sign": {"agree": 0, "disagree": 0, "too_close_to_tell": 32}, "on_each_pair's_order": {"agree": 0, "disagree": 0, "too_close_to_tell": 496}}, "r²SCAN+rVV10 against rev-vdW-DF2": {"on_each_member's_sign": {"agree": 0, "disagree": 0, "too_close_to_tell": 32}, "on_each_pair's_order": {"agree": 0, "disagree": 0, "too_close_to_tell": 496}, "mean_difference": 0.0, "mean_absolute_difference_as_percent_of_the_mean_size": null, "mean_absolute_difference_in_changes_between_members_as_percent_of_their_mean_size": null}, "optB88-vdW against rev-vdW-DF2": {"on_each_member's_sign": {"agree": 0, "disagree": 0, "too_close_to_tell": 32}, "on_each_pair's_order": {"agree": 0, "disagree": 0, "too_close_to_tell": 496}, "mean_difference": 0.0, "mean_absolute_difference_as_percent_of_the_mean_size": null, "mean_absolute_difference_in_changes_between_members_as_percent_of_their_mean_size": null}, "RPBE against rev-vdW-DF2": {"on_each_member's_sign": {"agree": 0, "disagree": 0, "too_close_to_tell": 32}, "on_each_pair's_order": {"agree": 0, "disagree": 0, "too_close_to_tell": 496}, "mean_difference": 0.0, "mean_absolute_difference_as_percent_of_the_mean_size": null, "mean_absolute_difference_in_changes_between_members_as_percent_of_their_mean_size": null}}}]}